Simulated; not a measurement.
{"series": "Thermal ALD on Rh(111) with O2 and then NH3", "what_changes": "the metal's precursor", "about": "These values are gathered from the members' own records, and the series may have further members that aren't given here. A pair of members is compared in the methods that have both. The methods disagree on it if two put it in opposite orders, each by more than any stated margin, and it's otherwise too close to tell if one is within that margin. Signs are counted likewise. A percentage is null where the mean size is within the margin. Agreement between methods doesn't show that they're right.", "quantities": [{"quantity": "the lowest temperature at which the film grows, limited or not, in K", "methods_and_checks": ["Our own mean-field simulations of thermal ALD on one face of the film, every 25 °C from 50 to 650 °C, with rate constants from plane-wave DFT: rev-vdW-DF2's structures and vibrations, and each functional's single points. The model has only the film's own surface and buries free carbon only where a quantity says so, so it can miss the decomposition that ends a real window. It assumes that by-products never return, so that an uphill cycle can run, that a dose of Si or B limits itself, and that just one layer of a compound film can react in a cycle, and mixes freely. It also assumes that H and a co-reactant's own species don't crowd the precursor's, though in DFT's layers they do. Many windows rest on that, so a note gives rev-vdW-DF2's value with shared crowding where it differs. Each cycle has its own list of steps, whose choice can change a carbon-bearing precursor's growth hundreds of times, and decide whether there is any. A full layer can jam, since a step's products need their whole size in it, which can give a false lack of growth. Growth can be very sensitive to those sizes: making one residue 7% smaller cut one cycle's a hundredfold, and giving fragments that differ only in H their own sizes, in place of one, moved some onsets by over 200 K, in several functionals alike. Growth counts as the film's where it's near its composition, the precursor doesn't go on depositing with its residues, and no one foreign solid stays favoured, with over one atom a nm² of its foreign elements on the face, through all the doses (in unlimited growth, the precursor's) of the last cycle, or of most of the last ones where they swing. One usually is after some dose, so a real film may be impure. Growth doesn't count as self-limited where a longer dose of the precursor, or of a co-reactant with Al or Zn, was found to raise the deposit steeply, to several layers. All four functionals put every checked deposition from a halide, a carbonyl or RuO4 too far uphill, by about half of its enthalpy's mean size, so a lack of growth, or etching, may be false even where they agree. This model missed our pass mark against published processes (70% of each outcome right, and temperatures within 50 K, better than guessing their median and 75% in order). So did an earlier version, whose cases guided its changes. It ran at its own doses, on flat faces, and is fitted to no case, but wasn't built blind to any. Growth counted, self-limited or not, at any temperature that the paper tried, unless one foreign solid stayed favoured. The figures are rev-vdW-DF2's. Its new cases are too few for a pass. Of 6 processes that grew the metal, it grew it in 3, but all of those are just old cases with one more dose. In 6 that grew an oxide or a nitride, it grew no metal, but nothing else either. For 7 precursors, its temperatures of decomposition were a mean 219 K from the published ones (42% of the absolute temperature; +162 K with its sign), or 120 K (23%; +40 K) if their carbon can become graphite, against 85 K for guessing their median. Many of the published ones are only upper bounds, and one is disputed. On the old cases, which are no test of the changes, it grew the metal in 19 of the 24 that did (RPBE in 4, and rev-vdW-DF2 in 2 if every adsorbate crowds every other), and wrongly in 3 of the 11 that didn't. It was off by 78 K (16%; +58 K) in 18 lowest reported temperatures of growth, against 47 K for guessing, and by 267 K (50%; +255 K) in 8 of decomposition, or 126 K (24%; +37 K) with graphite, against 86 K. Temperatures outside 50 to 650 °C count as those ends, and without graphite 9 of the 15 precursors didn't decompose below 650 °C. Most of the processes that grew the metal burn the ligands of Ru, Rh or Ir, and none confirms the model's growth from a chloride, or of a silicide or an aluminide. The model also missed our pass mark on published processes for Co, Cu, Ni, Pt, W and four nitrides, with no silicide or aluminide among them. They were listed beforehand, but the model was then changed after runs on closely related cycles, and a few weren't calculated. In rev-vdW-DF2 it grew the metal in 13 of 15 that did (7 if every adsorbate crowds every other, and 4 in RPBE), though two of those were only a Cu precursor's own decomposition. The count stayed at 13 until more of nitrogen's steps were added, which made it 14, but that came after these results had been seen, so the gain is no test. It grew the metal in just 2 of 12 more that had been set aside as poorer tests. It grew a conducting nitride in 2 of 10 that did, and only from 450 °C. Of 28 that gave an oxide, another nitride or nothing, it wrongly grew the conductor in 11 (4 with that crowding), and nothing in 14. With O₂ or O₃ as the only co-reactant, all 12 processes of Co, Cu, Ni and W really gave oxides, but it gave the metal in 7. It was off by a mean 122 K (23% of the absolute temperature; +89 K with its sign) in 11 lowest reported temperatures of growth, most of all on the nitrides, against 79 K for guessing their median. In 11 temperatures of decomposition, many only bounds and none on Cu or Ni, it was off by 264 K (51%; +264 K), or 135 K (26%; +84 K) with graphite, against 66 K. Those figures count as 650 °C the 2 that didn't grow below that, and the 7 that didn't decompose (1 with graphite)."], "members": [{"member": "Rh(C2H4)2(acac)", "note": "None up to 923 K in RPBE. With shared crowding, 673 K. The cycles already deposit from 348 K in rev-vdW-DF2 (solid C), 373 K in r²SCAN+rVV10 (solid C) and 348 K in optB88-vdW (solid C), and only the favouring of that solid keeps this from counting. How much of it would form wasn't calculated. The model keeps such atoms on top, for another dose to remove, so a real film may be less pure, or that solid. Its outcome depends on steps whose tops weren't found. The precursor's carbon has no sink in the model's main runs, so any that stays shuts the face, and limits the growth by assumption. A lack of deposition by the precursor alone, or a window's upper end, is therefore no sign that it's stable. RhO2 leaves as fast as its vapour pressure in the model allows at 350 to 400 °C in RPBE. That rate is an upper bound, and the pressure can be several powers of ten off, so any etching, onset or end of growth there is unsure. Up to 400 °C the film is etched as RhO2 in only some functionals (375 to 400 °C in RPBE), so that may be their error. At 375 °C that gas's vapour pressure is about 1e-17 Pa in rev-vdW-DF2, 1e-23 Pa in r²SCAN+rVV10, 1e-18 Pa in optB88-vdW and 1e-5 Pa in RPBE.", "rev-vdW-DF2": 398.0, "r²SCAN+rVV10": 473.0, "optB88-vdW": 398.0}, {"member": "Rh(C2H4)2Cp", "note": "None up to 923 K in RPBE. With shared crowding, 648 K. The cycles already deposit from 398 K in rev-vdW-DF2 (solid C), 448 K in r²SCAN+rVV10 (solid C) and 373 K in optB88-vdW (solid C), and only the favouring of that solid keeps this from counting. How much of it would form wasn't calculated. The model keeps such atoms on top, for another dose to remove, so a real film may be less pure, or that solid. The precursor's carbon has no sink in the model's main runs, so any that stays shuts the face, and limits the growth by assumption. A lack of deposition by the precursor alone, or a window's upper end, is therefore no sign that it's stable. In the other limit, if its carbon can also become graphite with no barrier, which may be too easy, the precursor alone first goes on depositing at 350 °C in rev-vdW-DF2. RhO2 leaves as fast as its vapour pressure in the model allows at 350 to 400 °C in RPBE. That rate is an upper bound, and the pressure can be several powers of ten off, so any etching, onset or end of growth there is unsure. Up to 400 °C the film is etched as RhO2 in only some functionals (375 to 400 °C in RPBE), so that may be their error. At 375 °C that gas's vapour pressure is about 1e-17 Pa in rev-vdW-DF2, 1e-23 Pa in r²SCAN+rVV10, 1e-18 Pa in optB88-vdW and 1e-5 Pa in RPBE.", "rev-vdW-DF2": 423.0, "r²SCAN+rVV10": 498.0, "optB88-vdW": 398.0}, {"member": "Rh(CH2CHCH2)(CO)2", "note": "None up to 923 K in RPBE. With shared crowding, none. The cycles already deposit from 448 K in r²SCAN+rVV10 (solid C), 423 K in optB88-vdW (solid C) and 448 K in RPBE (solid C), and only the favouring of that solid keeps this from counting. How much of it would form wasn't calculated. The model keeps such atoms on top, for another dose to remove, so a real film may be less pure, or that solid. Its outcome depends on steps whose tops weren't found. The precursor's carbon has no sink in the model's main runs, so any that stays shuts the face, and limits the growth by assumption. A lack of deposition by the precursor alone, or a window's upper end, is therefore no sign that it's stable. In the other limit, if its carbon can also become graphite with no barrier, which may be too easy, the precursor alone first goes on depositing at 200 °C in rev-vdW-DF2. RhO2 leaves as fast as its vapour pressure in the model allows at 350 to 400 °C in RPBE. That rate is an upper bound, and the pressure can be several powers of ten off, so any etching, onset or end of growth there is unsure. Such swings need the model's uniform layer, and may not be real.", "rev-vdW-DF2": 448.0, "r²SCAN+rVV10": 498.0, "optB88-vdW": 448.0}, {"member": "Rh(CH2CHCH2)3", "note": "With shared crowding, 523 K. The cycles already deposit from 423 K in rev-vdW-DF2 (solid C), 448 K in r²SCAN+rVV10 (solid C) and 448 K in RPBE (solid C), and only the favouring of that solid keeps this from counting. How much of it would form wasn't calculated. The model keeps such atoms on top, for another dose to remove, so a real film may be less pure, or that solid. As the precursor lands, a ligand already lets go of much of its hold on the metal, so its binding includes that, and its first barriers aren't those of the whole molecule. Whether a search finds such a form is partly chance, and can make similar precursors' binding differ by over 2 eV. The precursor's carbon has no sink in the model's main runs, so any that stays shuts the face, and limits the growth by assumption. A lack of deposition by the precursor alone, or a window's upper end, is therefore no sign that it's stable. RhO2 leaves as fast as its vapour pressure in the model allows at 350 to 400 °C in RPBE. That rate is an upper bound, and the pressure can be several powers of ten off, so any etching, onset or end of growth there is unsure. Such swings need the model's uniform layer, and may not be real. Up to 400 °C the film is etched as RhO2 in only some functionals (400 °C in RPBE), so that may be their error. At 400 °C that gas's vapour pressure is about 1e-16 Pa in rev-vdW-DF2, 1e-21 Pa in r²SCAN+rVV10, 1e-17 Pa in optB88-vdW and 1e-4 Pa in RPBE.", "rev-vdW-DF2": 448.0, "r²SCAN+rVV10": 473.0, "optB88-vdW": 423.0, "RPBE": 498.0}, {"member": "Rh(CH2CHCHCH2)Cp", "note": "With shared crowding, 623 K. The cycles already deposit from 398 K in rev-vdW-DF2 (solid C), 448 K in r²SCAN+rVV10 (solid C), 423 K in optB88-vdW (solid C) and 448 K in RPBE (solid C), and only the favouring of that solid keeps this from counting. How much of it would form wasn't calculated. The model keeps such atoms on top, for another dose to remove, so a real film may be less pure, or that solid. As the precursor lands, a ligand already lets go of much of its hold on the metal, so its binding includes that, and its first barriers aren't those of the whole molecule. Whether a search finds such a form is partly chance, and can make similar precursors' binding differ by over 2 eV. The precursor's carbon has no sink in the model's main runs, so any that stays shuts the face, and limits the growth by assumption. A lack of deposition by the precursor alone, or a window's upper end, is therefore no sign that it's stable. In the other limit, if its carbon can also become graphite with no barrier, which may be too easy, the precursor alone first goes on depositing at 450 °C in rev-vdW-DF2. RhO2 leaves as fast as its vapour pressure in the model allows at 350 to 400 °C in RPBE. That rate is an upper bound, and the pressure can be several powers of ten off, so any etching, onset or end of growth there is unsure.", "rev-vdW-DF2": 448.0, "r²SCAN+rVV10": 498.0, "optB88-vdW": 473.0, "RPBE": 498.0}, {"member": "Rh(EtCp)(CO)2", "note": "None up to 923 K in RPBE. With shared crowding, none. The cycles already deposit from 423 K in rev-vdW-DF2 (solid C), 473 K in r²SCAN+rVV10 (solid C), 423 K in optB88-vdW (solid C) and 423 K in RPBE (solid C), and only the favouring of that solid keeps this from counting. How much of it would form wasn't calculated. The model keeps such atoms on top, for another dose to remove, so a real film may be less pure, or that solid. The precursor's carbon has no sink in the model's main runs, so any that stays shuts the face, and limits the growth by assumption. A lack of deposition by the precursor alone, or a window's upper end, is therefore no sign that it's stable. In the other limit, if its carbon can also become graphite with no barrier, which may be too easy, the precursor alone first goes on depositing at 325 °C in rev-vdW-DF2. RhO2 leaves as fast as its vapour pressure in the model allows at 350 to 400 °C in RPBE. That rate is an upper bound, and the pressure can be several powers of ten off, so any etching, onset or end of growth there is unsure. Growth counts as self-limited at 400 to 450 °C in optB88-vdW, though it's unlimited at a lower temperature. Only thresholds tell the two apart, so it may still rise in step with the dose.", "rev-vdW-DF2": 448.0, "r²SCAN+rVV10": 498.0, "optB88-vdW": 448.0}, {"member": "Rh(EtCp)(chd)", "note": "None up to 923 K in RPBE. With shared crowding, 648 K. The cycles already deposit from 448 K in r²SCAN+rVV10 (solid C) and 423 K in optB88-vdW (solid RhO2), and only the favouring of that solid keeps this from counting. How much of it would form wasn't calculated. The model keeps such atoms on top, for another dose to remove, so a real film may be less pure, or that solid. Its outcome depends on steps whose tops weren't found. The precursor's carbon has no sink in the model's main runs, so any that stays shuts the face, and limits the growth by assumption. A lack of deposition by the precursor alone, or a window's upper end, is therefore no sign that it's stable. In the other limit, if its carbon can also become graphite with no barrier, which may be too easy, the precursor alone first goes on depositing at 325 °C in rev-vdW-DF2. RhO2 leaves as fast as its vapour pressure in the model allows at 350 to 400 °C in RPBE. That rate is an upper bound, and the pressure can be several powers of ten off, so any etching, onset or end of growth there is unsure. Up to 400 °C the film is etched as RhO2 in only some functionals (375 to 400 °C in RPBE), so that may be their error. At 375 °C that gas's vapour pressure is about 1e-17 Pa in rev-vdW-DF2, 1e-23 Pa in r²SCAN+rVV10, 1e-18 Pa in optB88-vdW and 1e-5 Pa in RPBE.", "rev-vdW-DF2": 423.0, "r²SCAN+rVV10": 498.0, "optB88-vdW": 473.0}, {"member": "Rh(EtCp)(cod)", "note": "None up to 923 K in RPBE. With shared crowding, 623 K. The cycles already deposit from 448 K in rev-vdW-DF2 (solid C) and 473 K in r²SCAN+rVV10 (solid C), and only the favouring of that solid keeps this from counting. How much of it would form wasn't calculated. The model keeps such atoms on top, for another dose to remove, so a real film may be less pure, or that solid. Its outcome depends on steps whose tops weren't found. The precursor's carbon has no sink in the model's main runs, so any that stays shuts the face, and limits the growth by assumption. A lack of deposition by the precursor alone, or a window's upper end, is therefore no sign that it's stable. In the other limit, if its carbon can also become graphite with no barrier, which may be too easy, the precursor alone first goes on depositing at 325 °C in rev-vdW-DF2. RhO2 leaves as fast as its vapour pressure in the model allows at 350 to 400 °C in RPBE. That rate is an upper bound, and the pressure can be several powers of ten off, so any etching, onset or end of growth there is unsure. Up to 400 °C the film is etched as RhO2 in only some functionals (375 to 400 °C in RPBE), so that may be their error. At 375 °C that gas's vapour pressure is about 1e-17 Pa in rev-vdW-DF2, 1e-23 Pa in r²SCAN+rVV10, 1e-18 Pa in optB88-vdW and 1e-5 Pa in RPBE.", "rev-vdW-DF2": 473.0, "r²SCAN+rVV10": 498.0, "optB88-vdW": 498.0}, {"member": "Rh(Me-amd)(CO)2", "note": "None up to 923 K in r²SCAN+rVV10 and optB88-vdW. With shared crowding, none. The cycles already deposit from 548 K in rev-vdW-DF2 (solid C), 573 K in r²SCAN+rVV10 (solid C), 548 K in optB88-vdW (solid C) and 373 K in RPBE (solid C), and only the favouring of that solid keeps this from counting. How much of it would form wasn't calculated. The model keeps such atoms on top, for another dose to remove, so a real film may be less pure, or that solid. The precursor's carbon has no sink in the model's main runs, so any that stays shuts the face, and limits the growth by assumption. A lack of deposition by the precursor alone, or a window's upper end, is therefore no sign that it's stable. RhO2 leaves as fast as its vapour pressure in the model allows at 350 to 400 °C in RPBE. That rate is an upper bound, and the pressure can be several powers of ten off, so any etching, onset or end of growth there is unsure. Only thresholds tell the two apart, so it may still rise in step with the dose. Such swings need the model's uniform layer, and may not be real.", "rev-vdW-DF2": 573.0, "RPBE": 623.0}, {"member": "Rh(MeCp)(chd)", "note": "None up to 923 K in RPBE. With shared crowding, 623 K. The cycles already deposit from 448 K in r²SCAN+rVV10 (solid C) and 448 K in optB88-vdW (solid C), and only the favouring of that solid keeps this from counting. How much of it would form wasn't calculated. The model keeps such atoms on top, for another dose to remove, so a real film may be less pure, or that solid. Its outcome depends on steps whose tops weren't found. The precursor's carbon has no sink in the model's main runs, so any that stays shuts the face, and limits the growth by assumption. A lack of deposition by the precursor alone, or a window's upper end, is therefore no sign that it's stable. In the other limit, if its carbon can also become graphite with no barrier, which may be too easy, the precursor alone first goes on depositing at 375 °C in rev-vdW-DF2. RhO2 leaves as fast as its vapour pressure in the model allows at 350 to 400 °C in RPBE. That rate is an upper bound, and the pressure can be several powers of ten off, so any etching, onset or end of growth there is unsure. Up to 400 °C the film is etched as RhO2 in only some functionals (375 to 400 °C in RPBE), so that may be their error. At 375 °C that gas's vapour pressure is about 1e-17 Pa in rev-vdW-DF2, 1e-23 Pa in r²SCAN+rVV10, 1e-18 Pa in optB88-vdW and 1e-5 Pa in RPBE.", "rev-vdW-DF2": 423.0, "r²SCAN+rVV10": 498.0, "optB88-vdW": 473.0}, {"member": "Rh(acac)(CO)2", "note": "With shared crowding, none. The cycles already deposit from 348 K in rev-vdW-DF2 (solid C), 373 K in r²SCAN+rVV10 (solid C), 348 K in optB88-vdW (solid C) and 448 K in RPBE (solid C), and only the favouring of that solid keeps this from counting. How much of it would form wasn't calculated. At 200 °C rev-vdW-DF2 favours solid C after Rh(acac)(CO)2, by 1.11 eV an atom; and RhO2 after O2, by 0.37 eV an atom; and RhO2 after NH3, by 0.37 eV an atom. The model keeps such atoms on top, for another dose to remove, so a real film may be less pure, or that solid. Its outcome depends on steps whose tops weren't found. The precursor's carbon has no sink in the model's main runs, so any that stays shuts the face, and limits the growth by assumption. A lack of deposition by the precursor alone, or a window's upper end, is therefore no sign that it's stable. RhO2 leaves as fast as its vapour pressure in the model allows at 350 to 400 °C in RPBE. That rate is an upper bound, and the pressure can be several powers of ten off, so any etching, onset or end of growth there is unsure.", "rev-vdW-DF2": 398.0, "r²SCAN+rVV10": 473.0, "optB88-vdW": 398.0, "RPBE": 498.0}, {"member": "Rh(acac)(cod)", "note": "None up to 923 K in RPBE. With shared crowding, 623 K. The cycles already deposit from 448 K in r²SCAN+rVV10 (solid C), and only the favouring of that solid keeps this from counting. How much of it would form wasn't calculated. The model keeps such atoms on top, for another dose to remove, so a real film may be less pure, or that solid. The precursor's carbon has no sink in the model's main runs, so any that stays shuts the face, and limits the growth by assumption. A lack of deposition by the precursor alone, or a window's upper end, is therefore no sign that it's stable. In the other limit, if its carbon can also become graphite with no barrier, which may be too easy, the precursor alone first goes on depositing at 375 °C in rev-vdW-DF2. RhO2 leaves as fast as its vapour pressure in the model allows at 350 to 400 °C in RPBE. That rate is an upper bound, and the pressure can be several powers of ten off, so any etching, onset or end of growth there is unsure. Up to 400 °C the film is etched as RhO2 in only some functionals (375 to 400 °C in RPBE), so that may be their error. At 375 °C that gas's vapour pressure is about 1e-17 Pa in rev-vdW-DF2, 1e-23 Pa in r²SCAN+rVV10, 1e-18 Pa in optB88-vdW and 1e-5 Pa in RPBE.", "rev-vdW-DF2": 448.0, "r²SCAN+rVV10": 498.0, "optB88-vdW": 473.0}, {"member": "Rh(acac)3", "note": "None up to 923 K in RPBE. With shared crowding, 673 K. The cycles already deposit from 423 K in rev-vdW-DF2 (solid C), 448 K in r²SCAN+rVV10 (solid C) and 423 K in optB88-vdW (solid C), and only the favouring of that solid keeps this from counting. How much of it would form wasn't calculated. The model keeps such atoms on top, for another dose to remove, so a real film may be less pure, or that solid. The precursor's carbon has no sink in the model's main runs, so any that stays shuts the face, and limits the growth by assumption. A lack of deposition by the precursor alone, or a window's upper end, is therefore no sign that it's stable. RhO2 leaves as fast as its vapour pressure in the model allows at 350 to 400 °C in RPBE. That rate is an upper bound, and the pressure can be several powers of ten off, so any etching, onset or end of growth there is unsure. Up to 400 °C the film is etched as RhO2 in only some functionals (375 to 400 °C in RPBE), so that may be their error. At 375 °C that gas's vapour pressure is about 1e-17 Pa in rev-vdW-DF2, 1e-23 Pa in r²SCAN+rVV10, 1e-18 Pa in optB88-vdW and 1e-5 Pa in RPBE.", "rev-vdW-DF2": 448.0, "r²SCAN+rVV10": 473.0, "optB88-vdW": 448.0}, {"member": "Rh(cod)Cp", "note": "None up to 923 K in RPBE. With shared crowding, 648 K. The cycles already deposit from 473 K in r²SCAN+rVV10 (solid C), and only the favouring of that solid keeps this from counting. How much of it would form wasn't calculated. The model keeps such atoms on top, for another dose to remove, so a real film may be less pure, or that solid. The precursor's carbon has no sink in the model's main runs, so any that stays shuts the face, and limits the growth by assumption. A lack of deposition by the precursor alone, or a window's upper end, is therefore no sign that it's stable. In the other limit, if its carbon can also become graphite with no barrier, which may be too easy, the precursor alone first goes on depositing at 375 °C in rev-vdW-DF2. RhO2 leaves as fast as its vapour pressure in the model allows at 350 to 400 °C in RPBE. That rate is an upper bound, and the pressure can be several powers of ten off, so any etching, onset or end of growth there is unsure. Up to 400 °C the film is etched as RhO2 in only some functionals (375 to 400 °C in RPBE), so that may be their error. At 375 °C that gas's vapour pressure is about 1e-17 Pa in rev-vdW-DF2, 1e-23 Pa in r²SCAN+rVV10, 1e-18 Pa in optB88-vdW and 1e-5 Pa in RPBE.", "rev-vdW-DF2": 473.0, "r²SCAN+rVV10": 498.0, "optB88-vdW": 498.0}, {"member": "Rh(hfac)(CO)2", "note": "None up to 923 K in RPBE. With shared crowding, 673 K. At 375 °C rev-vdW-DF2 favours solid C after Rh(hfac)(CO)2, by 0.13 eV an atom; and RhO2 after O2, by 0.37 eV an atom; and RhO2 after NH3, by 0.16 eV an atom. The model keeps such atoms on top, for another dose to remove, so a real film may be less pure, or that solid. The precursor's carbon has no sink in the model's main runs, so any that stays shuts the face, and limits the growth by assumption. A lack of deposition by the precursor alone, or a window's upper end, is therefore no sign that it's stable. In the other limit, if its carbon can also become graphite with no barrier, which may be too easy, the precursor alone still stops up to 650 °C in rev-vdW-DF2. Other residues, or fragments that don't reach bare C, can still shut the face, so that is no sign of stability either. RhO2 leaves as fast as its vapour pressure in the model allows at 350 to 400 °C in RPBE. That rate is an upper bound, and the pressure can be several powers of ten off, so any etching, onset or end of growth there is unsure. Up to 400 °C the film is etched as RhO2 in only some functionals (375 to 400 °C in RPBE), so that may be their error. At 375 °C that gas's vapour pressure is about 1e-17 Pa in rev-vdW-DF2, 1e-23 Pa in r²SCAN+rVV10, 1e-18 Pa in optB88-vdW and 1e-5 Pa in RPBE.", "rev-vdW-DF2": 623.0, "r²SCAN+rVV10": 598.0, "optB88-vdW": 623.0}, {"member": "RhCl3", "note": "With shared crowding, 673 K. The cycles already deposit from 548 K in rev-vdW-DF2 (solid RhO2), 598 K in r²SCAN+rVV10 (solid Rh2O3), 548 K in optB88-vdW (solid RhO2) and 573 K in RPBE (solid RhO2), and only the favouring of that solid keeps this from counting. How much of it would form wasn't calculated. RhO2 leaves as fast as its vapour pressure in the model allows at 350 to 400 °C in RPBE. That rate is an upper bound, and the pressure can be several powers of ten off, so any etching, onset or end of growth there is unsure. In rev-vdW-DF2, if it is as volatile as RhI3, RhCl3's dose is over 10,000 times its vapour pressure at 50 to 575 °C, so it would probably just condense there. The model doesn't let it, so any growth there may be false.", "rev-vdW-DF2": 748.0, "r²SCAN+rVV10": 723.0, "optB88-vdW": 748.0, "RPBE": 598.0}, {"member": "RhCp(CO)2", "note": "With shared crowding, 648 K. The cycles already deposit from 373 K in rev-vdW-DF2 (solid C), 423 K in r²SCAN+rVV10 (solid C), 373 K in optB88-vdW (solid C) and 473 K in RPBE (solid C), and only the favouring of that solid keeps this from counting. How much of it would form wasn't calculated. The model keeps such atoms on top, for another dose to remove, so a real film may be less pure, or that solid. The precursor's carbon has no sink in the model's main runs, so any that stays shuts the face, and limits the growth by assumption. A lack of deposition by the precursor alone, or a window's upper end, is therefore no sign that it's stable. In the other limit, if its carbon can also become graphite with no barrier, which may be too easy, the precursor alone first goes on depositing at 400 °C in rev-vdW-DF2. RhO2 leaves as fast as its vapour pressure in the model allows at 350 to 400 °C in RPBE. That rate is an upper bound, and the pressure can be several powers of ten off, so any etching, onset or end of growth there is unsure.", "rev-vdW-DF2": 423.0, "r²SCAN+rVV10": 498.0, "optB88-vdW": 398.0, "RPBE": 498.0}, {"member": "RhH(CO)4", "note": "Perhaps lower in rev-vdW-DF2, r²SCAN+rVV10, optB88-vdW and RPBE. At 75 °C rev-vdW-DF2 favours solid RhO2 after O2, by 0.36 eV an atom; and RhO2 after NH3, by 0.33 eV an atom. The model keeps such atoms on top, for another dose to remove, so a real film may be less pure, or that solid. The precursor's carbon has no sink in the model's main runs, so any that stays shuts the face, and limits the growth by assumption. A lack of deposition by the precursor alone, or a window's upper end, is therefore no sign that it's stable. In the other limit, if its carbon can also become graphite with no barrier, which may be too easy, the precursor alone first goes on depositing at 75 °C in rev-vdW-DF2. RhO2 leaves as fast as its vapour pressure in the model allows at 350 to 400 °C in RPBE. That rate is an upper bound, and the pressure can be several powers of ten off, so any etching, onset or end of growth there is unsure.", "rev-vdW-DF2": 323.0, "r²SCAN+rVV10": 323.0, "optB88-vdW": 323.0, "RPBE": 323.0}, {"member": "RhH(PF3)4", "note": "None up to 923 K in RPBE. Perhaps lower in r²SCAN+rVV10 and optB88-vdW. With shared crowding, none. RhO2 leaves as fast as its vapour pressure in the model allows at 350 to 400 °C in RPBE. That rate is an upper bound, and the pressure can be several powers of ten off, so any etching, onset or end of growth there is unsure. Only thresholds tell the two apart, so it may still rise in step with the dose. Up to 400 °C the film is etched as RhO2 in only some functionals (375 to 400 °C in RPBE), so that may be their error. At 375 °C that gas's vapour pressure is about 1e-17 Pa in rev-vdW-DF2, 1e-23 Pa in r²SCAN+rVV10, 1e-18 Pa in optB88-vdW and 1e-5 Pa in RPBE.", "rev-vdW-DF2": 348.0, "r²SCAN+rVV10": 323.0, "optB88-vdW": 323.0}, {"member": "[RhCl(CO)2]2", "note": "With shared crowding, 498 K. The model keeps such atoms on top, for another dose to remove, so a real film may be less pure, or that solid. The precursor's carbon has no sink in the model's main runs, so any that stays shuts the face, and limits the growth by assumption. A lack of deposition by the precursor alone, or a window's upper end, is therefore no sign that it's stable. RhCl3 (which is assumed to be as volatile as RhI3) or RhO2 leaves as fast as its vapour pressure in the model allows at 475 to 650 °C in rev-vdW-DF2; 550 to 650 °C in r²SCAN+rVV10; 525 to 650 °C in optB88-vdW; 350 to 400 °C in RPBE. That rate is an upper bound, and the pressure can be several powers of ten off, so any etching, onset or end of growth there is unsure. Such swings need the model's uniform layer, and may not be real.", "rev-vdW-DF2": 473.0, "r²SCAN+rVV10": 523.0, "optB88-vdW": 473.0, "RPBE": 598.0}, {"member": "[RhCl(PF3)2]2", "note": "With shared crowding, 673 K. At 350 °C rev-vdW-DF2 favours solid RhO2 after O2, by 0.39 eV an atom. The model keeps such atoms on top, for another dose to remove, so a real film may be less pure, or that solid. RhCl3 (which is assumed to be as volatile as RhI3) or RhO2 leaves as fast as its vapour pressure in the model allows at 550 to 625 °C in r²SCAN+rVV10; 525 °C in optB88-vdW; 350 to 400 °C in RPBE. That rate is an upper bound, and the pressure can be several powers of ten off, so any etching, onset or end of growth there is unsure.", "rev-vdW-DF2": 573.0, "r²SCAN+rVV10": 573.0, "optB88-vdW": 523.0, "RPBE": 698.0}], "agreement": {"all methods but RPBE": {"on_each_member's_sign": {"agree": 20, "disagree": 0}, "on_each_pair's_order": {"agree": 83, "disagree": 0, "too_close_to_tell": 107}}, "all methods": {"on_each_member's_sign": {"agree": 21, "disagree": 0}, "on_each_pair's_order": {"agree": 86, "disagree": 1, "too_close_to_tell": 111}}, "r²SCAN+rVV10 against rev-vdW-DF2": {"on_each_member's_sign": {"agree": 20, "disagree": 0}, "on_each_pair's_order": {"agree": 85, "disagree": 0, "too_close_to_tell": 105}, "mean_difference": 36.2, "mean_absolute_difference_as_percent_of_the_mean_size": 9.5, "mean_absolute_difference_in_changes_between_members_as_percent_of_their_mean_size": 43.8}, "optB88-vdW against rev-vdW-DF2": {"on_each_member's_sign": {"agree": 20, "disagree": 0}, "on_each_pair's_order": {"agree": 104, "disagree": 0, "too_close_to_tell": 86}, "mean_difference": 2.5, "mean_absolute_difference_as_percent_of_the_mean_size": 3.8, "mean_absolute_difference_in_changes_between_members_as_percent_of_their_mean_size": 30.3}, "RPBE against rev-vdW-DF2": {"on_each_member's_sign": {"agree": 9, "disagree": 0}, "on_each_pair's_order": {"agree": 23, "disagree": 1, "too_close_to_tell": 12}, "mean_difference": 47.2, "mean_absolute_difference_as_percent_of_the_mean_size": 16.5, "mean_absolute_difference_in_changes_between_members_as_percent_of_their_mean_size": 62.7}}}, {"quantity": "the lowest temperature at which the precursor by itself goes on depositing its metal, or a carbide, nitride, oxide or phosphide of it, in K", "methods_and_checks": ["Our own mean-field simulations of thermal ALD on one face of the film, every 25 °C from 50 to 650 °C, with rate constants from plane-wave DFT: rev-vdW-DF2's structures and vibrations, and each functional's single points. The model has only the film's own surface and buries free carbon only where a quantity says so, so it can miss the decomposition that ends a real window. It assumes that by-products never return, so that an uphill cycle can run, that a dose of Si or B limits itself, and that just one layer of a compound film can react in a cycle, and mixes freely. It also assumes that H and a co-reactant's own species don't crowd the precursor's, though in DFT's layers they do. Many windows rest on that, so a note gives rev-vdW-DF2's value with shared crowding where it differs. Each cycle has its own list of steps, whose choice can change a carbon-bearing precursor's growth hundreds of times, and decide whether there is any. A full layer can jam, since a step's products need their whole size in it, which can give a false lack of growth. Growth can be very sensitive to those sizes: making one residue 7% smaller cut one cycle's a hundredfold, and giving fragments that differ only in H their own sizes, in place of one, moved some onsets by over 200 K, in several functionals alike. Growth counts as the film's where it's near its composition, the precursor doesn't go on depositing with its residues, and no one foreign solid stays favoured, with over one atom a nm² of its foreign elements on the face, through all the doses (in unlimited growth, the precursor's) of the last cycle, or of most of the last ones where they swing. One usually is after some dose, so a real film may be impure. Growth doesn't count as self-limited where a longer dose of the precursor, or of a co-reactant with Al or Zn, was found to raise the deposit steeply, to several layers. All four functionals put every checked deposition from a halide, a carbonyl or RuO4 too far uphill, by about half of its enthalpy's mean size, so a lack of growth, or etching, may be false even where they agree. This model missed our pass mark against published processes (70% of each outcome right, and temperatures within 50 K, better than guessing their median and 75% in order). So did an earlier version, whose cases guided its changes. It ran at its own doses, on flat faces, and is fitted to no case, but wasn't built blind to any. Growth counted, self-limited or not, at any temperature that the paper tried, unless one foreign solid stayed favoured. The figures are rev-vdW-DF2's. Its new cases are too few for a pass. Of 6 processes that grew the metal, it grew it in 3, but all of those are just old cases with one more dose. In 6 that grew an oxide or a nitride, it grew no metal, but nothing else either. For 7 precursors, its temperatures of decomposition were a mean 219 K from the published ones (42% of the absolute temperature; +162 K with its sign), or 120 K (23%; +40 K) if their carbon can become graphite, against 85 K for guessing their median. Many of the published ones are only upper bounds, and one is disputed. On the old cases, which are no test of the changes, it grew the metal in 19 of the 24 that did (RPBE in 4, and rev-vdW-DF2 in 2 if every adsorbate crowds every other), and wrongly in 3 of the 11 that didn't. It was off by 78 K (16%; +58 K) in 18 lowest reported temperatures of growth, against 47 K for guessing, and by 267 K (50%; +255 K) in 8 of decomposition, or 126 K (24%; +37 K) with graphite, against 86 K. Temperatures outside 50 to 650 °C count as those ends, and without graphite 9 of the 15 precursors didn't decompose below 650 °C. Most of the processes that grew the metal burn the ligands of Ru, Rh or Ir, and none confirms the model's growth from a chloride, or of a silicide or an aluminide. The model also missed our pass mark on published processes for Co, Cu, Ni, Pt, W and four nitrides, with no silicide or aluminide among them. They were listed beforehand, but the model was then changed after runs on closely related cycles, and a few weren't calculated. In rev-vdW-DF2 it grew the metal in 13 of 15 that did (7 if every adsorbate crowds every other, and 4 in RPBE), though two of those were only a Cu precursor's own decomposition. The count stayed at 13 until more of nitrogen's steps were added, which made it 14, but that came after these results had been seen, so the gain is no test. It grew the metal in just 2 of 12 more that had been set aside as poorer tests. It grew a conducting nitride in 2 of 10 that did, and only from 450 °C. Of 28 that gave an oxide, another nitride or nothing, it wrongly grew the conductor in 11 (4 with that crowding), and nothing in 14. With O₂ or O₃ as the only co-reactant, all 12 processes of Co, Cu, Ni and W really gave oxides, but it gave the metal in 7. It was off by a mean 122 K (23% of the absolute temperature; +89 K with its sign) in 11 lowest reported temperatures of growth, most of all on the nitrides, against 79 K for guessing their median. In 11 temperatures of decomposition, many only bounds and none on Cu or Ni, it was off by 264 K (51%; +264 K), or 135 K (26%; +84 K) with graphite, against 66 K. Those figures count as 650 °C the 2 that didn't grow below that, and the 7 that didn't decompose (1 with graphite)."], "members": [{"member": "Rh(C2H4)2(acac)", "note": "No temperature can be given in rev-vdW-DF2, r²SCAN+rVV10, optB88-vdW and RPBE. Its outcome depends on steps whose tops weren't found. The precursor's carbon has no sink in the model's main runs, so any that stays shuts the face, and limits the growth by assumption. A lack of deposition by the precursor alone, or a window's upper end, is therefore no sign that it's stable."}, {"member": "Rh(C2H4)2Cp", "note": "No temperature can be given in rev-vdW-DF2, r²SCAN+rVV10, optB88-vdW and RPBE. The precursor's carbon has no sink in the model's main runs, so any that stays shuts the face, and limits the growth by assumption. A lack of deposition by the precursor alone, or a window's upper end, is therefore no sign that it's stable. In the other limit, if its carbon can also become graphite with no barrier, which may be too easy, the precursor alone first goes on depositing at 350 °C in rev-vdW-DF2."}, {"member": "Rh(CH2CHCH2)(CO)2", "note": "With shared crowding, 473 K. Its outcome depends on steps whose tops weren't found. The precursor's carbon has no sink in the model's main runs, so any that stays shuts the face, and limits the growth by assumption. A lack of deposition by the precursor alone, or a window's upper end, is therefore no sign that it's stable. In the other limit, if its carbon can also become graphite with no barrier, which may be too easy, the precursor alone first goes on depositing at 200 °C in rev-vdW-DF2.", "rev-vdW-DF2": 498.0, "r²SCAN+rVV10": 498.0, "optB88-vdW": 473.0, "RPBE": 473.0}, {"member": "Rh(CH2CHCH2)3", "note": "No temperature can be given in RPBE. With shared crowding, 698 K. As the precursor lands, a ligand already lets go of much of its hold on the metal, so its binding includes that, and its first barriers aren't those of the whole molecule. Whether a search finds such a form is partly chance, and can make similar precursors' binding differ by over 2 eV. The precursor's carbon has no sink in the model's main runs, so any that stays shuts the face, and limits the growth by assumption. A lack of deposition by the precursor alone, or a window's upper end, is therefore no sign that it's stable.", "rev-vdW-DF2": 673.0, "r²SCAN+rVV10": 698.0, "optB88-vdW": 573.0}, {"member": "Rh(CH2CHCHCH2)Cp", "note": "No temperature can be given in RPBE. As the precursor lands, a ligand already lets go of much of its hold on the metal, so its binding includes that, and its first barriers aren't those of the whole molecule. Whether a search finds such a form is partly chance, and can make similar precursors' binding differ by over 2 eV. The precursor's carbon has no sink in the model's main runs, so any that stays shuts the face, and limits the growth by assumption. A lack of deposition by the precursor alone, or a window's upper end, is therefore no sign that it's stable. In the other limit, if its carbon can also become graphite with no barrier, which may be too easy, the precursor alone first goes on depositing at 450 °C in rev-vdW-DF2.", "rev-vdW-DF2": 823.0, "r²SCAN+rVV10": 848.0, "optB88-vdW": 798.0}, {"member": "Rh(EtCp)(CO)2", "note": "With shared crowding, 673 K. The precursor's carbon has no sink in the model's main runs, so any that stays shuts the face, and limits the growth by assumption. A lack of deposition by the precursor alone, or a window's upper end, is therefore no sign that it's stable. In the other limit, if its carbon can also become graphite with no barrier, which may be too easy, the precursor alone first goes on depositing at 325 °C in rev-vdW-DF2.", "rev-vdW-DF2": 773.0, "r²SCAN+rVV10": 823.0, "optB88-vdW": 673.0, "RPBE": 348.0}, {"member": "Rh(EtCp)(chd)", "note": "No temperature can be given in rev-vdW-DF2, r²SCAN+rVV10, optB88-vdW and RPBE. Its outcome depends on steps whose tops weren't found. The precursor's carbon has no sink in the model's main runs, so any that stays shuts the face, and limits the growth by assumption. A lack of deposition by the precursor alone, or a window's upper end, is therefore no sign that it's stable. In the other limit, if its carbon can also become graphite with no barrier, which may be too easy, the precursor alone first goes on depositing at 325 °C in rev-vdW-DF2."}, {"member": "Rh(EtCp)(cod)", "note": "No temperature can be given in rev-vdW-DF2, r²SCAN+rVV10, optB88-vdW and RPBE. Its outcome depends on steps whose tops weren't found. The precursor's carbon has no sink in the model's main runs, so any that stays shuts the face, and limits the growth by assumption. A lack of deposition by the precursor alone, or a window's upper end, is therefore no sign that it's stable. In the other limit, if its carbon can also become graphite with no barrier, which may be too easy, the precursor alone first goes on depositing at 325 °C in rev-vdW-DF2."}, {"member": "Rh(Me-amd)(CO)2", "note": "The precursor's carbon has no sink in the model's main runs, so any that stays shuts the face, and limits the growth by assumption. A lack of deposition by the precursor alone, or a window's upper end, is therefore no sign that it's stable.", "rev-vdW-DF2": 548.0, "r²SCAN+rVV10": 573.0, "optB88-vdW": 548.0, "RPBE": 373.0}, {"member": "Rh(MeCp)(chd)", "note": "No temperature can be given in rev-vdW-DF2, r²SCAN+rVV10 and RPBE. Its outcome depends on steps whose tops weren't found. The precursor's carbon has no sink in the model's main runs, so any that stays shuts the face, and limits the growth by assumption. A lack of deposition by the precursor alone, or a window's upper end, is therefore no sign that it's stable. In the other limit, if its carbon can also become graphite with no barrier, which may be too easy, the precursor alone first goes on depositing at 375 °C in rev-vdW-DF2.", "optB88-vdW": 848.0}, {"member": "Rh(acac)(CO)2", "note": "No temperature can be given in RPBE. Its outcome depends on steps whose tops weren't found. The precursor's carbon has no sink in the model's main runs, so any that stays shuts the face, and limits the growth by assumption. A lack of deposition by the precursor alone, or a window's upper end, is therefore no sign that it's stable.", "rev-vdW-DF2": 523.0, "r²SCAN+rVV10": 548.0, "optB88-vdW": 473.0}, {"member": "Rh(acac)(cod)", "note": "No temperature can be given in rev-vdW-DF2, r²SCAN+rVV10, optB88-vdW and RPBE. The precursor's carbon has no sink in the model's main runs, so any that stays shuts the face, and limits the growth by assumption. A lack of deposition by the precursor alone, or a window's upper end, is therefore no sign that it's stable. In the other limit, if its carbon can also become graphite with no barrier, which may be too easy, the precursor alone first goes on depositing at 375 °C in rev-vdW-DF2."}, {"member": "Rh(acac)3", "note": "No temperature can be given in rev-vdW-DF2, r²SCAN+rVV10, optB88-vdW and RPBE. The precursor's carbon has no sink in the model's main runs, so any that stays shuts the face, and limits the growth by assumption. A lack of deposition by the precursor alone, or a window's upper end, is therefore no sign that it's stable."}, {"member": "Rh(cod)Cp", "note": "No temperature can be given in rev-vdW-DF2, r²SCAN+rVV10, optB88-vdW and RPBE. The precursor's carbon has no sink in the model's main runs, so any that stays shuts the face, and limits the growth by assumption. A lack of deposition by the precursor alone, or a window's upper end, is therefore no sign that it's stable. In the other limit, if its carbon can also become graphite with no barrier, which may be too easy, the precursor alone first goes on depositing at 375 °C in rev-vdW-DF2."}, {"member": "Rh(hfac)(CO)2", "note": "No temperature can be given in rev-vdW-DF2, r²SCAN+rVV10, optB88-vdW and RPBE. The precursor's carbon has no sink in the model's main runs, so any that stays shuts the face, and limits the growth by assumption. A lack of deposition by the precursor alone, or a window's upper end, is therefore no sign that it's stable. In the other limit, if its carbon can also become graphite with no barrier, which may be too easy, the precursor alone still stops up to 650 °C in rev-vdW-DF2. Other residues, or fragments that don't reach bare C, can still shut the face, so that is no sign of stability either."}, {"member": "RhCl3", "note": "In rev-vdW-DF2, if it is as volatile as RhI3, RhCl3's dose is over 10,000 times its vapour pressure at 50 to 575 °C, so it would probably just condense there. The model doesn't let it, so any growth there may be false.", "rev-vdW-DF2": 523.0, "r²SCAN+rVV10": 573.0, "optB88-vdW": 523.0, "RPBE": 423.0}, {"member": "RhCp(CO)2", "note": "No temperature can be given in rev-vdW-DF2, r²SCAN+rVV10, optB88-vdW and RPBE. The precursor's carbon has no sink in the model's main runs, so any that stays shuts the face, and limits the growth by assumption. A lack of deposition by the precursor alone, or a window's upper end, is therefore no sign that it's stable. In the other limit, if its carbon can also become graphite with no barrier, which may be too easy, the precursor alone first goes on depositing at 400 °C in rev-vdW-DF2."}, {"member": "RhH(CO)4", "note": "Perhaps lower in optB88-vdW and RPBE. The precursor's carbon has no sink in the model's main runs, so any that stays shuts the face, and limits the growth by assumption. A lack of deposition by the precursor alone, or a window's upper end, is therefore no sign that it's stable. In the other limit, if its carbon can also become graphite with no barrier, which may be too easy, the precursor alone first goes on depositing at 75 °C in rev-vdW-DF2.", "rev-vdW-DF2": 348.0, "r²SCAN+rVV10": 373.0, "optB88-vdW": 323.0, "RPBE": 323.0}, {"member": "RhH(PF3)4", "note": "None up to 923 K in RPBE. Perhaps lower in rev-vdW-DF2, r²SCAN+rVV10 and optB88-vdW.", "rev-vdW-DF2": 323.0, "r²SCAN+rVV10": 323.0, "optB88-vdW": 323.0}, {"member": "[RhCl(CO)2]2", "note": "The precursor's carbon has no sink in the model's main runs, so any that stays shuts the face, and limits the growth by assumption. A lack of deposition by the precursor alone, or a window's upper end, is therefore no sign that it's stable. RhCl3 (which is assumed to be as volatile as RhI3) leaves as fast as its vapour pressure in the model allows at 475 to 650 °C in rev-vdW-DF2; 550 to 650 °C in r²SCAN+rVV10; 525 to 650 °C in optB88-vdW. That rate is an upper bound, and the pressure can be several powers of ten off, so any etching, onset or end of growth there is unsure.", "rev-vdW-DF2": 523.0, "r²SCAN+rVV10": 573.0, "optB88-vdW": 523.0, "RPBE": 423.0}, {"member": "[RhCl(PF3)2]2", "note": "RhCl3 (which is assumed to be as volatile as RhI3) leaves as fast as its vapour pressure in the model allows at 550 to 625 °C in r²SCAN+rVV10; 525 °C in optB88-vdW. That rate is an upper bound, and the pressure can be several powers of ten off, so any etching, onset or end of growth there is unsure.", "rev-vdW-DF2": 648.0, "r²SCAN+rVV10": 698.0, "optB88-vdW": 623.0, "RPBE": 548.0}], "agreement": {"all methods but RPBE": {"on_each_member's_sign": {"agree": 11, "disagree": 0}, "on_each_pair's_order": {"agree": 42, "disagree": 0, "too_close_to_tell": 13}}, "all methods": {"on_each_member's_sign": {"agree": 11, "disagree": 0}, "on_each_pair's_order": {"agree": 35, "disagree": 7, "too_close_to_tell": 13}}, "rev-vdW-DF2 against optB88-vdW": {"on_each_member's_sign": {"agree": 11, "disagree": 0}, "on_each_pair's_order": {"agree": 43, "disagree": 0, "too_close_to_tell": 12}, "mean_difference": 31.8, "mean_absolute_difference_as_percent_of_the_mean_size": 6.0, "mean_absolute_difference_in_changes_between_members_as_percent_of_their_mean_size": 24.7}, "r²SCAN+rVV10 against optB88-vdW": {"on_each_member's_sign": {"agree": 11, "disagree": 0}, "on_each_pair's_order": {"agree": 44, "disagree": 0, "too_close_to_tell": 11}, "mean_difference": 61.4, "mean_absolute_difference_as_percent_of_the_mean_size": 11.5, "mean_absolute_difference_in_changes_between_members_as_percent_of_their_mean_size": 30.3}, "RPBE against optB88-vdW": {"on_each_member's_sign": {"agree": 7, "disagree": 0}, "on_each_pair's_order": {"agree": 9, "disagree": 7, "too_close_to_tell": 5}, "mean_difference": -111.0, "mean_absolute_difference_as_percent_of_the_mean_size": 21.0, "mean_absolute_difference_in_changes_between_members_as_percent_of_their_mean_size": 98.2}}}, {"quantity": "the lowest temperature at which one dose of the precursor by itself leaves a C atom a nm² in broken ligands, in K", "methods_and_checks": ["Our own mean-field simulations of thermal ALD on one face of the film, every 25 °C from 50 to 650 °C, with rate constants from plane-wave DFT: rev-vdW-DF2's structures and vibrations, and each functional's single points. The model has only the film's own surface and buries free carbon only where a quantity says so, so it can miss the decomposition that ends a real window. It assumes that by-products never return, so that an uphill cycle can run, that a dose of Si or B limits itself, and that just one layer of a compound film can react in a cycle, and mixes freely. It also assumes that H and a co-reactant's own species don't crowd the precursor's, though in DFT's layers they do. Many windows rest on that, so a note gives rev-vdW-DF2's value with shared crowding where it differs. Each cycle has its own list of steps, whose choice can change a carbon-bearing precursor's growth hundreds of times, and decide whether there is any. A full layer can jam, since a step's products need their whole size in it, which can give a false lack of growth. Growth can be very sensitive to those sizes: making one residue 7% smaller cut one cycle's a hundredfold, and giving fragments that differ only in H their own sizes, in place of one, moved some onsets by over 200 K, in several functionals alike. Growth counts as the film's where it's near its composition, the precursor doesn't go on depositing with its residues, and no one foreign solid stays favoured, with over one atom a nm² of its foreign elements on the face, through all the doses (in unlimited growth, the precursor's) of the last cycle, or of most of the last ones where they swing. One usually is after some dose, so a real film may be impure. Growth doesn't count as self-limited where a longer dose of the precursor, or of a co-reactant with Al or Zn, was found to raise the deposit steeply, to several layers. All four functionals put every checked deposition from a halide, a carbonyl or RuO4 too far uphill, by about half of its enthalpy's mean size, so a lack of growth, or etching, may be false even where they agree. This model missed our pass mark against published processes (70% of each outcome right, and temperatures within 50 K, better than guessing their median and 75% in order). So did an earlier version, whose cases guided its changes. It ran at its own doses, on flat faces, and is fitted to no case, but wasn't built blind to any. Growth counted, self-limited or not, at any temperature that the paper tried, unless one foreign solid stayed favoured. The figures are rev-vdW-DF2's. Its new cases are too few for a pass. Of 6 processes that grew the metal, it grew it in 3, but all of those are just old cases with one more dose. In 6 that grew an oxide or a nitride, it grew no metal, but nothing else either. For 7 precursors, its temperatures of decomposition were a mean 219 K from the published ones (42% of the absolute temperature; +162 K with its sign), or 120 K (23%; +40 K) if their carbon can become graphite, against 85 K for guessing their median. Many of the published ones are only upper bounds, and one is disputed. On the old cases, which are no test of the changes, it grew the metal in 19 of the 24 that did (RPBE in 4, and rev-vdW-DF2 in 2 if every adsorbate crowds every other), and wrongly in 3 of the 11 that didn't. It was off by 78 K (16%; +58 K) in 18 lowest reported temperatures of growth, against 47 K for guessing, and by 267 K (50%; +255 K) in 8 of decomposition, or 126 K (24%; +37 K) with graphite, against 86 K. Temperatures outside 50 to 650 °C count as those ends, and without graphite 9 of the 15 precursors didn't decompose below 650 °C. Most of the processes that grew the metal burn the ligands of Ru, Rh or Ir, and none confirms the model's growth from a chloride, or of a silicide or an aluminide. The model also missed our pass mark on published processes for Co, Cu, Ni, Pt, W and four nitrides, with no silicide or aluminide among them. They were listed beforehand, but the model was then changed after runs on closely related cycles, and a few weren't calculated. In rev-vdW-DF2 it grew the metal in 13 of 15 that did (7 if every adsorbate crowds every other, and 4 in RPBE), though two of those were only a Cu precursor's own decomposition. The count stayed at 13 until more of nitrogen's steps were added, which made it 14, but that came after these results had been seen, so the gain is no test. It grew the metal in just 2 of 12 more that had been set aside as poorer tests. It grew a conducting nitride in 2 of 10 that did, and only from 450 °C. Of 28 that gave an oxide, another nitride or nothing, it wrongly grew the conductor in 11 (4 with that crowding), and nothing in 14. With O₂ or O₃ as the only co-reactant, all 12 processes of Co, Cu, Ni and W really gave oxides, but it gave the metal in 7. It was off by a mean 122 K (23% of the absolute temperature; +89 K with its sign) in 11 lowest reported temperatures of growth, most of all on the nitrides, against 79 K for guessing their median. In 11 temperatures of decomposition, many only bounds and none on Cu or Ni, it was off by 264 K (51%; +264 K), or 135 K (26%; +84 K) with graphite, against 66 K. Those figures count as 650 °C the 2 that didn't grow below that, and the 7 that didn't decompose (1 with graphite)."], "members": [{"member": "Rh(C2H4)2(acac)", "note": "None up to 923 K in RPBE. Perhaps lower in rev-vdW-DF2, r²SCAN+rVV10 and optB88-vdW. Its outcome depends on steps whose tops weren't found. The precursor's carbon has no sink in the model's main runs, so any that stays shuts the face, and limits the growth by assumption. A lack of deposition by the precursor alone, or a window's upper end, is therefore no sign that it's stable.", "rev-vdW-DF2": 323.0, "r²SCAN+rVV10": 323.0, "optB88-vdW": 323.0}, {"member": "Rh(C2H4)2Cp", "note": "None up to 923 K in RPBE. Perhaps lower in rev-vdW-DF2, r²SCAN+rVV10 and optB88-vdW. The precursor's carbon has no sink in the model's main runs, so any that stays shuts the face, and limits the growth by assumption. A lack of deposition by the precursor alone, or a window's upper end, is therefore no sign that it's stable. In the other limit, if its carbon can also become graphite with no barrier, which may be too easy, the precursor alone first goes on depositing at 350 °C in rev-vdW-DF2.", "rev-vdW-DF2": 323.0, "r²SCAN+rVV10": 323.0, "optB88-vdW": 323.0}, {"member": "Rh(CH2CHCH2)(CO)2", "note": "Perhaps lower in rev-vdW-DF2, r²SCAN+rVV10, optB88-vdW and RPBE. Its outcome depends on steps whose tops weren't found. The precursor's carbon has no sink in the model's main runs, so any that stays shuts the face, and limits the growth by assumption. A lack of deposition by the precursor alone, or a window's upper end, is therefore no sign that it's stable. In the other limit, if its carbon can also become graphite with no barrier, which may be too easy, the precursor alone first goes on depositing at 200 °C in rev-vdW-DF2.", "rev-vdW-DF2": 323.0, "r²SCAN+rVV10": 323.0, "optB88-vdW": 323.0, "RPBE": 323.0}, {"member": "Rh(CH2CHCH2)3", "note": "Perhaps lower in rev-vdW-DF2, r²SCAN+rVV10, optB88-vdW and RPBE. As the precursor lands, a ligand already lets go of much of its hold on the metal, so its binding includes that, and its first barriers aren't those of the whole molecule. Whether a search finds such a form is partly chance, and can make similar precursors' binding differ by over 2 eV. The precursor's carbon has no sink in the model's main runs, so any that stays shuts the face, and limits the growth by assumption. A lack of deposition by the precursor alone, or a window's upper end, is therefore no sign that it's stable.", "rev-vdW-DF2": 323.0, "r²SCAN+rVV10": 323.0, "optB88-vdW": 323.0, "RPBE": 323.0}, {"member": "Rh(CH2CHCHCH2)Cp", "note": "Perhaps lower in rev-vdW-DF2, r²SCAN+rVV10, optB88-vdW and RPBE. As the precursor lands, a ligand already lets go of much of its hold on the metal, so its binding includes that, and its first barriers aren't those of the whole molecule. Whether a search finds such a form is partly chance, and can make similar precursors' binding differ by over 2 eV. The precursor's carbon has no sink in the model's main runs, so any that stays shuts the face, and limits the growth by assumption. A lack of deposition by the precursor alone, or a window's upper end, is therefore no sign that it's stable. In the other limit, if its carbon can also become graphite with no barrier, which may be too easy, the precursor alone first goes on depositing at 450 °C in rev-vdW-DF2.", "rev-vdW-DF2": 323.0, "r²SCAN+rVV10": 323.0, "optB88-vdW": 323.0, "RPBE": 323.0}, {"member": "Rh(EtCp)(CO)2", "note": "Perhaps lower in rev-vdW-DF2, r²SCAN+rVV10, optB88-vdW and RPBE. The precursor's carbon has no sink in the model's main runs, so any that stays shuts the face, and limits the growth by assumption. A lack of deposition by the precursor alone, or a window's upper end, is therefore no sign that it's stable. In the other limit, if its carbon can also become graphite with no barrier, which may be too easy, the precursor alone first goes on depositing at 325 °C in rev-vdW-DF2.", "rev-vdW-DF2": 323.0, "r²SCAN+rVV10": 323.0, "optB88-vdW": 323.0, "RPBE": 323.0}, {"member": "Rh(EtCp)(chd)", "note": "None up to 923 K in RPBE. Perhaps lower in rev-vdW-DF2, r²SCAN+rVV10 and optB88-vdW. Its outcome depends on steps whose tops weren't found. The precursor's carbon has no sink in the model's main runs, so any that stays shuts the face, and limits the growth by assumption. A lack of deposition by the precursor alone, or a window's upper end, is therefore no sign that it's stable. In the other limit, if its carbon can also become graphite with no barrier, which may be too easy, the precursor alone first goes on depositing at 325 °C in rev-vdW-DF2.", "rev-vdW-DF2": 323.0, "r²SCAN+rVV10": 323.0, "optB88-vdW": 323.0}, {"member": "Rh(EtCp)(cod)", "note": "None up to 923 K in RPBE. Perhaps lower in rev-vdW-DF2, r²SCAN+rVV10 and optB88-vdW. Its outcome depends on steps whose tops weren't found. The precursor's carbon has no sink in the model's main runs, so any that stays shuts the face, and limits the growth by assumption. A lack of deposition by the precursor alone, or a window's upper end, is therefore no sign that it's stable. In the other limit, if its carbon can also become graphite with no barrier, which may be too easy, the precursor alone first goes on depositing at 325 °C in rev-vdW-DF2.", "rev-vdW-DF2": 323.0, "r²SCAN+rVV10": 323.0, "optB88-vdW": 323.0}, {"member": "Rh(Me-amd)(CO)2", "note": "Perhaps lower in rev-vdW-DF2, r²SCAN+rVV10, optB88-vdW and RPBE. The precursor's carbon has no sink in the model's main runs, so any that stays shuts the face, and limits the growth by assumption. A lack of deposition by the precursor alone, or a window's upper end, is therefore no sign that it's stable.", "rev-vdW-DF2": 323.0, "r²SCAN+rVV10": 323.0, "optB88-vdW": 323.0, "RPBE": 323.0}, {"member": "Rh(MeCp)(chd)", "note": "None up to 923 K in RPBE. Perhaps lower in rev-vdW-DF2, r²SCAN+rVV10 and optB88-vdW. Its outcome depends on steps whose tops weren't found. The precursor's carbon has no sink in the model's main runs, so any that stays shuts the face, and limits the growth by assumption. A lack of deposition by the precursor alone, or a window's upper end, is therefore no sign that it's stable. In the other limit, if its carbon can also become graphite with no barrier, which may be too easy, the precursor alone first goes on depositing at 375 °C in rev-vdW-DF2.", "rev-vdW-DF2": 323.0, "r²SCAN+rVV10": 323.0, "optB88-vdW": 323.0}, {"member": "Rh(acac)(CO)2", "note": "Perhaps lower in rev-vdW-DF2, r²SCAN+rVV10, optB88-vdW and RPBE. Its outcome depends on steps whose tops weren't found. The precursor's carbon has no sink in the model's main runs, so any that stays shuts the face, and limits the growth by assumption. A lack of deposition by the precursor alone, or a window's upper end, is therefore no sign that it's stable.", "rev-vdW-DF2": 323.0, "r²SCAN+rVV10": 323.0, "optB88-vdW": 323.0, "RPBE": 323.0}, {"member": "Rh(acac)(cod)", "note": "None up to 923 K in RPBE. Perhaps lower in rev-vdW-DF2, r²SCAN+rVV10 and optB88-vdW. The precursor's carbon has no sink in the model's main runs, so any that stays shuts the face, and limits the growth by assumption. A lack of deposition by the precursor alone, or a window's upper end, is therefore no sign that it's stable. In the other limit, if its carbon can also become graphite with no barrier, which may be too easy, the precursor alone first goes on depositing at 375 °C in rev-vdW-DF2.", "rev-vdW-DF2": 323.0, "r²SCAN+rVV10": 323.0, "optB88-vdW": 323.0}, {"member": "Rh(acac)3", "note": "None up to 923 K in RPBE. Perhaps lower in rev-vdW-DF2, r²SCAN+rVV10 and optB88-vdW. The precursor's carbon has no sink in the model's main runs, so any that stays shuts the face, and limits the growth by assumption. A lack of deposition by the precursor alone, or a window's upper end, is therefore no sign that it's stable.", "rev-vdW-DF2": 323.0, "r²SCAN+rVV10": 323.0, "optB88-vdW": 323.0}, {"member": "Rh(cod)Cp", "note": "None up to 923 K in RPBE. Perhaps lower in rev-vdW-DF2, r²SCAN+rVV10 and optB88-vdW. The precursor's carbon has no sink in the model's main runs, so any that stays shuts the face, and limits the growth by assumption. A lack of deposition by the precursor alone, or a window's upper end, is therefore no sign that it's stable. In the other limit, if its carbon can also become graphite with no barrier, which may be too easy, the precursor alone first goes on depositing at 375 °C in rev-vdW-DF2.", "rev-vdW-DF2": 323.0, "r²SCAN+rVV10": 323.0, "optB88-vdW": 323.0}, {"member": "Rh(hfac)(CO)2", "note": "Perhaps lower in rev-vdW-DF2 and optB88-vdW. The precursor's carbon has no sink in the model's main runs, so any that stays shuts the face, and limits the growth by assumption. A lack of deposition by the precursor alone, or a window's upper end, is therefore no sign that it's stable. In the other limit, if its carbon can also become graphite with no barrier, which may be too easy, the precursor alone still stops up to 650 °C in rev-vdW-DF2. Other residues, or fragments that don't reach bare C, can still shut the face, so that is no sign of stability either.", "rev-vdW-DF2": 323.0, "r²SCAN+rVV10": 348.0, "optB88-vdW": 323.0, "RPBE": 498.0}, {"member": "RhCp(CO)2", "note": "With shared crowding, 373 K. The precursor's carbon has no sink in the model's main runs, so any that stays shuts the face, and limits the growth by assumption. A lack of deposition by the precursor alone, or a window's upper end, is therefore no sign that it's stable. In the other limit, if its carbon can also become graphite with no barrier, which may be too easy, the precursor alone first goes on depositing at 400 °C in rev-vdW-DF2.", "rev-vdW-DF2": 348.0, "r²SCAN+rVV10": 348.0, "optB88-vdW": 373.0, "RPBE": 373.0}, {"member": "RhH(CO)4", "note": "None up to 923 K in rev-vdW-DF2, r²SCAN+rVV10, optB88-vdW and RPBE. The precursor's carbon has no sink in the model's main runs, so any that stays shuts the face, and limits the growth by assumption. A lack of deposition by the precursor alone, or a window's upper end, is therefore no sign that it's stable. In the other limit, if its carbon can also become graphite with no barrier, which may be too easy, the precursor alone first goes on depositing at 75 °C in rev-vdW-DF2."}, {"member": "[RhCl(CO)2]2", "note": "None up to 923 K in rev-vdW-DF2, r²SCAN+rVV10, optB88-vdW and RPBE. The precursor's carbon has no sink in the model's main runs, so any that stays shuts the face, and limits the growth by assumption. A lack of deposition by the precursor alone, or a window's upper end, is therefore no sign that it's stable. RhCl3 (which is assumed to be as volatile as RhI3) leaves as fast as its vapour pressure in the model allows at 475 to 650 °C in rev-vdW-DF2; 550 to 650 °C in r²SCAN+rVV10; 525 to 650 °C in optB88-vdW. That rate is an upper bound, and the pressure can be several powers of ten off, so any etching, onset or end of growth there is unsure."}], "agreement": {"all methods but RPBE": {"on_each_member's_sign": {"agree": 16, "disagree": 0}, "on_each_pair's_order": {"agree": 0, "disagree": 0, "too_close_to_tell": 120}}, "all methods": {"on_each_member's_sign": {"agree": 16, "disagree": 0}, "on_each_pair's_order": {"agree": 0, "disagree": 1, "too_close_to_tell": 119}}, "r²SCAN+rVV10 against rev-vdW-DF2": {"on_each_member's_sign": {"agree": 16, "disagree": 0}, "on_each_pair's_order": {"agree": 0, "disagree": 0, "too_close_to_tell": 120}, "mean_difference": 1.56, "mean_absolute_difference_as_percent_of_the_mean_size": 0.5, "mean_absolute_difference_in_changes_between_members_as_percent_of_their_mean_size": null}, "optB88-vdW against rev-vdW-DF2": {"on_each_member's_sign": {"agree": 16, "disagree": 0}, "on_each_pair's_order": {"agree": 0, "disagree": 0, "too_close_to_tell": 120}, "mean_difference": 1.56, "mean_absolute_difference_as_percent_of_the_mean_size": 0.5, "mean_absolute_difference_in_changes_between_members_as_percent_of_their_mean_size": null}, "RPBE against rev-vdW-DF2": {"on_each_member's_sign": {"agree": 8, "disagree": 0}, "on_each_pair's_order": {"agree": 0, "disagree": 0, "too_close_to_tell": 28}, "mean_absolute_difference_as_percent_of_the_mean_size": 7.7, "mean_absolute_difference_in_changes_between_members_as_percent_of_their_mean_size": null}}}, {"quantity": "the lowest temperature at which the precursor by itself goes on depositing if its carbon can also become graphite with no barrier, in K", "methods_and_checks": ["Our own mean-field simulations of thermal ALD on one face of the film, every 25 °C from 50 to 650 °C, with rate constants from plane-wave DFT: rev-vdW-DF2's structures and vibrations, and each functional's single points. The model has only the film's own surface and buries free carbon only where a quantity says so, so it can miss the decomposition that ends a real window. It assumes that by-products never return, so that an uphill cycle can run, that a dose of Si or B limits itself, and that just one layer of a compound film can react in a cycle, and mixes freely. It also assumes that H and a co-reactant's own species don't crowd the precursor's, though in DFT's layers they do. Many windows rest on that, so a note gives rev-vdW-DF2's value with shared crowding where it differs. Each cycle has its own list of steps, whose choice can change a carbon-bearing precursor's growth hundreds of times, and decide whether there is any. A full layer can jam, since a step's products need their whole size in it, which can give a false lack of growth. Growth can be very sensitive to those sizes: making one residue 7% smaller cut one cycle's a hundredfold, and giving fragments that differ only in H their own sizes, in place of one, moved some onsets by over 200 K, in several functionals alike. Growth counts as the film's where it's near its composition, the precursor doesn't go on depositing with its residues, and no one foreign solid stays favoured, with over one atom a nm² of its foreign elements on the face, through all the doses (in unlimited growth, the precursor's) of the last cycle, or of most of the last ones where they swing. One usually is after some dose, so a real film may be impure. Growth doesn't count as self-limited where a longer dose of the precursor, or of a co-reactant with Al or Zn, was found to raise the deposit steeply, to several layers. All four functionals put every checked deposition from a halide, a carbonyl or RuO4 too far uphill, by about half of its enthalpy's mean size, so a lack of growth, or etching, may be false even where they agree. This model missed our pass mark against published processes (70% of each outcome right, and temperatures within 50 K, better than guessing their median and 75% in order). So did an earlier version, whose cases guided its changes. It ran at its own doses, on flat faces, and is fitted to no case, but wasn't built blind to any. Growth counted, self-limited or not, at any temperature that the paper tried, unless one foreign solid stayed favoured. The figures are rev-vdW-DF2's. Its new cases are too few for a pass. Of 6 processes that grew the metal, it grew it in 3, but all of those are just old cases with one more dose. In 6 that grew an oxide or a nitride, it grew no metal, but nothing else either. For 7 precursors, its temperatures of decomposition were a mean 219 K from the published ones (42% of the absolute temperature; +162 K with its sign), or 120 K (23%; +40 K) if their carbon can become graphite, against 85 K for guessing their median. Many of the published ones are only upper bounds, and one is disputed. On the old cases, which are no test of the changes, it grew the metal in 19 of the 24 that did (RPBE in 4, and rev-vdW-DF2 in 2 if every adsorbate crowds every other), and wrongly in 3 of the 11 that didn't. It was off by 78 K (16%; +58 K) in 18 lowest reported temperatures of growth, against 47 K for guessing, and by 267 K (50%; +255 K) in 8 of decomposition, or 126 K (24%; +37 K) with graphite, against 86 K. Temperatures outside 50 to 650 °C count as those ends, and without graphite 9 of the 15 precursors didn't decompose below 650 °C. Most of the processes that grew the metal burn the ligands of Ru, Rh or Ir, and none confirms the model's growth from a chloride, or of a silicide or an aluminide. The model also missed our pass mark on published processes for Co, Cu, Ni, Pt, W and four nitrides, with no silicide or aluminide among them. They were listed beforehand, but the model was then changed after runs on closely related cycles, and a few weren't calculated. In rev-vdW-DF2 it grew the metal in 13 of 15 that did (7 if every adsorbate crowds every other, and 4 in RPBE), though two of those were only a Cu precursor's own decomposition. The count stayed at 13 until more of nitrogen's steps were added, which made it 14, but that came after these results had been seen, so the gain is no test. It grew the metal in just 2 of 12 more that had been set aside as poorer tests. It grew a conducting nitride in 2 of 10 that did, and only from 450 °C. Of 28 that gave an oxide, another nitride or nothing, it wrongly grew the conductor in 11 (4 with that crowding), and nothing in 14. With O₂ or O₃ as the only co-reactant, all 12 processes of Co, Cu, Ni and W really gave oxides, but it gave the metal in 7. It was off by a mean 122 K (23% of the absolute temperature; +89 K with its sign) in 11 lowest reported temperatures of growth, most of all on the nitrides, against 79 K for guessing their median. In 11 temperatures of decomposition, many only bounds and none on Cu or Ni, it was off by 264 K (51%; +264 K), or 135 K (26%; +84 K) with graphite, against 66 K. Those figures count as 650 °C the 2 that didn't grow below that, and the 7 that didn't decompose (1 with graphite)."], "members": [{"member": "Rh(C2H4)2(acac)", "note": "No temperature can be given in RPBE. Its outcome depends on steps whose tops weren't found. The precursor's carbon has no sink in the model's main runs, so any that stays shuts the face, and limits the growth by assumption. A lack of deposition by the precursor alone, or a window's upper end, is therefore no sign that it's stable.", "rev-vdW-DF2": 423.0, "r²SCAN+rVV10": 448.0, "optB88-vdW": 423.0}, {"member": "Rh(C2H4)2Cp", "note": "No temperature can be given in RPBE. The precursor's carbon has no sink in the model's main runs, so any that stays shuts the face, and limits the growth by assumption. A lack of deposition by the precursor alone, or a window's upper end, is therefore no sign that it's stable. In the other limit, if its carbon can also become graphite with no barrier, which may be too easy, the precursor alone first goes on depositing at 350 °C in rev-vdW-DF2.", "rev-vdW-DF2": 623.0, "r²SCAN+rVV10": 648.0, "optB88-vdW": 648.0}, {"member": "Rh(CH2CHCH2)(CO)2", "note": "Its outcome depends on steps whose tops weren't found. The precursor's carbon has no sink in the model's main runs, so any that stays shuts the face, and limits the growth by assumption. A lack of deposition by the precursor alone, or a window's upper end, is therefore no sign that it's stable. In the other limit, if its carbon can also become graphite with no barrier, which may be too easy, the precursor alone first goes on depositing at 200 °C in rev-vdW-DF2.", "rev-vdW-DF2": 473.0, "r²SCAN+rVV10": 498.0, "optB88-vdW": 448.0, "RPBE": 448.0}, {"member": "Rh(CH2CHCH2)3", "note": "As the precursor lands, a ligand already lets go of much of its hold on the metal, so its binding includes that, and its first barriers aren't those of the whole molecule. Whether a search finds such a form is partly chance, and can make similar precursors' binding differ by over 2 eV. The precursor's carbon has no sink in the model's main runs, so any that stays shuts the face, and limits the growth by assumption. A lack of deposition by the precursor alone, or a window's upper end, is therefore no sign that it's stable.", "rev-vdW-DF2": 448.0, "r²SCAN+rVV10": 473.0, "optB88-vdW": 448.0, "RPBE": 423.0}, {"member": "Rh(CH2CHCHCH2)Cp", "note": "As the precursor lands, a ligand already lets go of much of its hold on the metal, so its binding includes that, and its first barriers aren't those of the whole molecule. Whether a search finds such a form is partly chance, and can make similar precursors' binding differ by over 2 eV. The precursor's carbon has no sink in the model's main runs, so any that stays shuts the face, and limits the growth by assumption. A lack of deposition by the precursor alone, or a window's upper end, is therefore no sign that it's stable. In the other limit, if its carbon can also become graphite with no barrier, which may be too easy, the precursor alone first goes on depositing at 450 °C in rev-vdW-DF2.", "rev-vdW-DF2": 723.0, "r²SCAN+rVV10": 773.0, "optB88-vdW": 723.0, "RPBE": 648.0}, {"member": "Rh(EtCp)(CO)2", "note": "With shared crowding, 498 K. The precursor's carbon has no sink in the model's main runs, so any that stays shuts the face, and limits the growth by assumption. A lack of deposition by the precursor alone, or a window's upper end, is therefore no sign that it's stable. In the other limit, if its carbon can also become graphite with no barrier, which may be too easy, the precursor alone first goes on depositing at 325 °C in rev-vdW-DF2.", "rev-vdW-DF2": 598.0, "r²SCAN+rVV10": 648.0, "optB88-vdW": 498.0, "RPBE": 348.0}, {"member": "Rh(EtCp)(chd)", "note": "No temperature can be given in RPBE. Its outcome depends on steps whose tops weren't found. The precursor's carbon has no sink in the model's main runs, so any that stays shuts the face, and limits the growth by assumption. A lack of deposition by the precursor alone, or a window's upper end, is therefore no sign that it's stable. In the other limit, if its carbon can also become graphite with no barrier, which may be too easy, the precursor alone first goes on depositing at 325 °C in rev-vdW-DF2.", "rev-vdW-DF2": 598.0, "r²SCAN+rVV10": 623.0, "optB88-vdW": 598.0}, {"member": "Rh(EtCp)(cod)", "note": "No temperature can be given in RPBE. Its outcome depends on steps whose tops weren't found. The precursor's carbon has no sink in the model's main runs, so any that stays shuts the face, and limits the growth by assumption. A lack of deposition by the precursor alone, or a window's upper end, is therefore no sign that it's stable. In the other limit, if its carbon can also become graphite with no barrier, which may be too easy, the precursor alone first goes on depositing at 325 °C in rev-vdW-DF2.", "rev-vdW-DF2": 598.0, "r²SCAN+rVV10": 623.0, "optB88-vdW": 623.0}, {"member": "Rh(Me-amd)(CO)2", "note": "The precursor's carbon has no sink in the model's main runs, so any that stays shuts the face, and limits the growth by assumption. A lack of deposition by the precursor alone, or a window's upper end, is therefore no sign that it's stable.", "rev-vdW-DF2": 548.0, "r²SCAN+rVV10": 573.0, "optB88-vdW": 548.0, "RPBE": 373.0}, {"member": "Rh(MeCp)(chd)", "note": "No temperature can be given in RPBE. Its outcome depends on steps whose tops weren't found. The precursor's carbon has no sink in the model's main runs, so any that stays shuts the face, and limits the growth by assumption. A lack of deposition by the precursor alone, or a window's upper end, is therefore no sign that it's stable. In the other limit, if its carbon can also become graphite with no barrier, which may be too easy, the precursor alone first goes on depositing at 375 °C in rev-vdW-DF2.", "rev-vdW-DF2": 648.0, "r²SCAN+rVV10": 673.0, "optB88-vdW": 648.0}, {"member": "Rh(acac)(CO)2", "note": "Its outcome depends on steps whose tops weren't found. The precursor's carbon has no sink in the model's main runs, so any that stays shuts the face, and limits the growth by assumption. A lack of deposition by the precursor alone, or a window's upper end, is therefore no sign that it's stable.", "rev-vdW-DF2": 423.0, "r²SCAN+rVV10": 448.0, "optB88-vdW": 423.0, "RPBE": 423.0}, {"member": "Rh(acac)(cod)", "note": "No temperature can be given in RPBE. The precursor's carbon has no sink in the model's main runs, so any that stays shuts the face, and limits the growth by assumption. A lack of deposition by the precursor alone, or a window's upper end, is therefore no sign that it's stable. In the other limit, if its carbon can also become graphite with no barrier, which may be too easy, the precursor alone first goes on depositing at 375 °C in rev-vdW-DF2.", "rev-vdW-DF2": 648.0, "r²SCAN+rVV10": 673.0, "optB88-vdW": 723.0}, {"member": "Rh(acac)3", "note": "No temperature can be given in RPBE. The precursor's carbon has no sink in the model's main runs, so any that stays shuts the face, and limits the growth by assumption. A lack of deposition by the precursor alone, or a window's upper end, is therefore no sign that it's stable.", "rev-vdW-DF2": 498.0, "r²SCAN+rVV10": 498.0, "optB88-vdW": 473.0}, {"member": "Rh(cod)Cp", "note": "No temperature can be given in RPBE. The precursor's carbon has no sink in the model's main runs, so any that stays shuts the face, and limits the growth by assumption. A lack of deposition by the precursor alone, or a window's upper end, is therefore no sign that it's stable. In the other limit, if its carbon can also become graphite with no barrier, which may be too easy, the precursor alone first goes on depositing at 375 °C in rev-vdW-DF2.", "rev-vdW-DF2": 648.0, "r²SCAN+rVV10": 673.0, "optB88-vdW": 673.0}, {"member": "Rh(hfac)(CO)2", "note": "No temperature can be given in rev-vdW-DF2, r²SCAN+rVV10, optB88-vdW and RPBE. The precursor's carbon has no sink in the model's main runs, so any that stays shuts the face, and limits the growth by assumption. A lack of deposition by the precursor alone, or a window's upper end, is therefore no sign that it's stable. In the other limit, if its carbon can also become graphite with no barrier, which may be too easy, the precursor alone still stops up to 650 °C in rev-vdW-DF2. Other residues, or fragments that don't reach bare C, can still shut the face, so that is no sign of stability either."}, {"member": "RhCp(CO)2", "note": "The precursor's carbon has no sink in the model's main runs, so any that stays shuts the face, and limits the growth by assumption. A lack of deposition by the precursor alone, or a window's upper end, is therefore no sign that it's stable. In the other limit, if its carbon can also become graphite with no barrier, which may be too easy, the precursor alone first goes on depositing at 400 °C in rev-vdW-DF2.", "rev-vdW-DF2": 673.0, "r²SCAN+rVV10": 673.0, "optB88-vdW": 673.0, "RPBE": 598.0}, {"member": "RhH(CO)4", "note": "Perhaps lower in optB88-vdW and RPBE. The precursor's carbon has no sink in the model's main runs, so any that stays shuts the face, and limits the growth by assumption. A lack of deposition by the precursor alone, or a window's upper end, is therefore no sign that it's stable. In the other limit, if its carbon can also become graphite with no barrier, which may be too easy, the precursor alone first goes on depositing at 75 °C in rev-vdW-DF2.", "rev-vdW-DF2": 348.0, "r²SCAN+rVV10": 373.0, "optB88-vdW": 323.0, "RPBE": 323.0}, {"member": "[RhCl(CO)2]2", "note": "The precursor's carbon has no sink in the model's main runs, so any that stays shuts the face, and limits the growth by assumption. A lack of deposition by the precursor alone, or a window's upper end, is therefore no sign that it's stable. RhCl3 (which is assumed to be as volatile as RhI3) leaves as fast as its vapour pressure in the model allows at 475 to 650 °C in rev-vdW-DF2; 550 to 650 °C in r²SCAN+rVV10; 525 to 650 °C in optB88-vdW. That rate is an upper bound, and the pressure can be several powers of ten off, so any etching, onset or end of growth there is unsure.", "rev-vdW-DF2": 523.0, "r²SCAN+rVV10": 573.0, "optB88-vdW": 523.0, "RPBE": 423.0}], "agreement": {"all methods but RPBE": {"on_each_member's_sign": {"agree": 17, "disagree": 0}, "on_each_pair's_order": {"agree": 101, "disagree": 1, "too_close_to_tell": 34}}, "all methods": {"on_each_member's_sign": {"agree": 17, "disagree": 0}, "on_each_pair's_order": {"agree": 91, "disagree": 8, "too_close_to_tell": 37}}, "r²SCAN+rVV10 against rev-vdW-DF2": {"on_each_member's_sign": {"agree": 17, "disagree": 0}, "on_each_pair's_order": {"agree": 108, "disagree": 0, "too_close_to_tell": 28}, "mean_difference": 26.5, "mean_absolute_difference_as_percent_of_the_mean_size": 4.8, "mean_absolute_difference_in_changes_between_members_as_percent_of_their_mean_size": 10.7}, "optB88-vdW against rev-vdW-DF2": {"on_each_member's_sign": {"agree": 17, "disagree": 0}, "on_each_pair's_order": {"agree": 105, "disagree": 1, "too_close_to_tell": 30}, "mean_difference": -1.47, "mean_absolute_difference_as_percent_of_the_mean_size": 3.4, "mean_absolute_difference_in_changes_between_members_as_percent_of_their_mean_size": 27.5}, "RPBE against rev-vdW-DF2": {"on_each_member's_sign": {"agree": 9, "disagree": 0}, "on_each_pair's_order": {"agree": 20, "disagree": 7, "too_close_to_tell": 9}, "mean_difference": -83.3, "mean_absolute_difference_as_percent_of_the_mean_size": 15.8, "mean_absolute_difference_in_changes_between_members_as_percent_of_their_mean_size": 62.9}}}, {"quantity": "the width of the film's window of self-limited growth up to 400 °C, in K (25 for each temperature in it)", "methods_and_checks": ["Our own mean-field simulations of thermal ALD on one face of the film, every 25 °C from 50 to 650 °C, with rate constants from plane-wave DFT: rev-vdW-DF2's structures and vibrations, and each functional's single points. The model has only the film's own surface and buries free carbon only where a quantity says so, so it can miss the decomposition that ends a real window. It assumes that by-products never return, so that an uphill cycle can run, that a dose of Si or B limits itself, and that just one layer of a compound film can react in a cycle, and mixes freely. It also assumes that H and a co-reactant's own species don't crowd the precursor's, though in DFT's layers they do. Many windows rest on that, so a note gives rev-vdW-DF2's value with shared crowding where it differs. Each cycle has its own list of steps, whose choice can change a carbon-bearing precursor's growth hundreds of times, and decide whether there is any. A full layer can jam, since a step's products need their whole size in it, which can give a false lack of growth. Growth can be very sensitive to those sizes: making one residue 7% smaller cut one cycle's a hundredfold, and giving fragments that differ only in H their own sizes, in place of one, moved some onsets by over 200 K, in several functionals alike. Growth counts as the film's where it's near its composition, the precursor doesn't go on depositing with its residues, and no one foreign solid stays favoured, with over one atom a nm² of its foreign elements on the face, through all the doses (in unlimited growth, the precursor's) of the last cycle, or of most of the last ones where they swing. One usually is after some dose, so a real film may be impure. Growth doesn't count as self-limited where a longer dose of the precursor, or of a co-reactant with Al or Zn, was found to raise the deposit steeply, to several layers. All four functionals put every checked deposition from a halide, a carbonyl or RuO4 too far uphill, by about half of its enthalpy's mean size, so a lack of growth, or etching, may be false even where they agree. This model missed our pass mark against published processes (70% of each outcome right, and temperatures within 50 K, better than guessing their median and 75% in order). So did an earlier version, whose cases guided its changes. It ran at its own doses, on flat faces, and is fitted to no case, but wasn't built blind to any. Growth counted, self-limited or not, at any temperature that the paper tried, unless one foreign solid stayed favoured. The figures are rev-vdW-DF2's. Its new cases are too few for a pass. Of 6 processes that grew the metal, it grew it in 3, but all of those are just old cases with one more dose. In 6 that grew an oxide or a nitride, it grew no metal, but nothing else either. For 7 precursors, its temperatures of decomposition were a mean 219 K from the published ones (42% of the absolute temperature; +162 K with its sign), or 120 K (23%; +40 K) if their carbon can become graphite, against 85 K for guessing their median. Many of the published ones are only upper bounds, and one is disputed. On the old cases, which are no test of the changes, it grew the metal in 19 of the 24 that did (RPBE in 4, and rev-vdW-DF2 in 2 if every adsorbate crowds every other), and wrongly in 3 of the 11 that didn't. It was off by 78 K (16%; +58 K) in 18 lowest reported temperatures of growth, against 47 K for guessing, and by 267 K (50%; +255 K) in 8 of decomposition, or 126 K (24%; +37 K) with graphite, against 86 K. Temperatures outside 50 to 650 °C count as those ends, and without graphite 9 of the 15 precursors didn't decompose below 650 °C. Most of the processes that grew the metal burn the ligands of Ru, Rh or Ir, and none confirms the model's growth from a chloride, or of a silicide or an aluminide. The model also missed our pass mark on published processes for Co, Cu, Ni, Pt, W and four nitrides, with no silicide or aluminide among them. They were listed beforehand, but the model was then changed after runs on closely related cycles, and a few weren't calculated. In rev-vdW-DF2 it grew the metal in 13 of 15 that did (7 if every adsorbate crowds every other, and 4 in RPBE), though two of those were only a Cu precursor's own decomposition. The count stayed at 13 until more of nitrogen's steps were added, which made it 14, but that came after these results had been seen, so the gain is no test. It grew the metal in just 2 of 12 more that had been set aside as poorer tests. It grew a conducting nitride in 2 of 10 that did, and only from 450 °C. Of 28 that gave an oxide, another nitride or nothing, it wrongly grew the conductor in 11 (4 with that crowding), and nothing in 14. With O₂ or O₃ as the only co-reactant, all 12 processes of Co, Cu, Ni and W really gave oxides, but it gave the metal in 7. It was off by a mean 122 K (23% of the absolute temperature; +89 K with its sign) in 11 lowest reported temperatures of growth, most of all on the nitrides, against 79 K for guessing their median. In 11 temperatures of decomposition, many only bounds and none on Cu or Ni, it was off by 264 K (51%; +264 K), or 135 K (26%; +84 K) with graphite, against 66 K. Those figures count as 650 °C the 2 that didn't grow below that, and the 7 that didn't decompose (1 with graphite)."], "members": [{"member": "Rh(C2H4)2(acac)", "note": "With shared crowding, 25 K. The precursor's own deposition leaves 50 K of rev-vdW-DF2's window if its carbon can also become graphite with no barrier. The model keeps such atoms on top, for another dose to remove, so a real film may be less pure, or that solid. Its outcome depends on steps whose tops weren't found. The precursor's carbon has no sink in the model's main runs, so any that stays shuts the face, and limits the growth by assumption. A lack of deposition by the precursor alone, or a window's upper end, is therefore no sign that it's stable. RhO2 leaves as fast as its vapour pressure in the model allows at 350 to 400 °C in RPBE. That rate is an upper bound, and the pressure can be several powers of ten off, so any etching, onset or end of growth there is unsure. Up to 400 °C the film is etched as RhO2 in only some functionals (375 to 400 °C in RPBE), so that may be their error. At 375 °C that gas's vapour pressure is about 1e-17 Pa in rev-vdW-DF2, 1e-23 Pa in r²SCAN+rVV10, 1e-18 Pa in optB88-vdW and 1e-5 Pa in RPBE.", "r²SCAN+rVV10": 225.0, "optB88-vdW": 300.0, "RPBE": 0.0}, {"member": "Rh(C2H4)2Cp", "note": "With shared crowding, 50 K. The model keeps such atoms on top, for another dose to remove, so a real film may be less pure, or that solid. The precursor's carbon has no sink in the model's main runs, so any that stays shuts the face, and limits the growth by assumption. A lack of deposition by the precursor alone, or a window's upper end, is therefore no sign that it's stable. In the other limit, if its carbon can also become graphite with no barrier, which may be too easy, the precursor alone first goes on depositing at 350 °C in rev-vdW-DF2. RhO2 leaves as fast as its vapour pressure in the model allows at 350 to 400 °C in RPBE. That rate is an upper bound, and the pressure can be several powers of ten off, so any etching, onset or end of growth there is unsure. Up to 400 °C the film is etched as RhO2 in only some functionals (375 to 400 °C in RPBE), so that may be their error. At 375 °C that gas's vapour pressure is about 1e-17 Pa in rev-vdW-DF2, 1e-23 Pa in r²SCAN+rVV10, 1e-18 Pa in optB88-vdW and 1e-5 Pa in RPBE.", "r²SCAN+rVV10": 200.0, "optB88-vdW": 300.0, "RPBE": 0.0}, {"member": "Rh(CH2CHCH2)(CO)2", "note": "With shared crowding, 0 K. The precursor's own deposition leaves 25 K of rev-vdW-DF2's window if its carbon can also become graphite with no barrier. The model keeps such atoms on top, for another dose to remove, so a real film may be less pure, or that solid. Its outcome depends on steps whose tops weren't found. The precursor's carbon has no sink in the model's main runs, so any that stays shuts the face, and limits the growth by assumption. A lack of deposition by the precursor alone, or a window's upper end, is therefore no sign that it's stable. In the other limit, if its carbon can also become graphite with no barrier, which may be too easy, the precursor alone first goes on depositing at 200 °C in rev-vdW-DF2. RhO2 leaves as fast as its vapour pressure in the model allows at 350 to 400 °C in RPBE. That rate is an upper bound, and the pressure can be several powers of ten off, so any etching, onset or end of growth there is unsure. Such swings need the model's uniform layer, and may not be real.", "RPBE": 0.0}, {"member": "Rh(CH2CHCH2)3", "note": "With shared crowding, 50 K. The precursor's own deposition leaves 0 K of rev-vdW-DF2's window if its carbon can also become graphite with no barrier. The model keeps such atoms on top, for another dose to remove, so a real film may be less pure, or that solid. As the precursor lands, a ligand already lets go of much of its hold on the metal, so its binding includes that, and its first barriers aren't those of the whole molecule. Whether a search finds such a form is partly chance, and can make similar precursors' binding differ by over 2 eV. The precursor's carbon has no sink in the model's main runs, so any that stays shuts the face, and limits the growth by assumption. A lack of deposition by the precursor alone, or a window's upper end, is therefore no sign that it's stable. RhO2 leaves as fast as its vapour pressure in the model allows at 350 to 400 °C in RPBE. That rate is an upper bound, and the pressure can be several powers of ten off, so any etching, onset or end of growth there is unsure. Such swings need the model's uniform layer, and may not be real. Up to 400 °C the film is etched as RhO2 in only some functionals (400 °C in RPBE), so that may be their error. At 400 °C that gas's vapour pressure is about 1e-16 Pa in rev-vdW-DF2, 1e-21 Pa in r²SCAN+rVV10, 1e-17 Pa in optB88-vdW and 1e-4 Pa in RPBE.", "r²SCAN+rVV10": 225.0}, {"member": "Rh(CH2CHCHCH2)Cp", "note": "With shared crowding, 75 K. The model keeps such atoms on top, for another dose to remove, so a real film may be less pure, or that solid. As the precursor lands, a ligand already lets go of much of its hold on the metal, so its binding includes that, and its first barriers aren't those of the whole molecule. Whether a search finds such a form is partly chance, and can make similar precursors' binding differ by over 2 eV. The precursor's carbon has no sink in the model's main runs, so any that stays shuts the face, and limits the growth by assumption. A lack of deposition by the precursor alone, or a window's upper end, is therefore no sign that it's stable. In the other limit, if its carbon can also become graphite with no barrier, which may be too easy, the precursor alone first goes on depositing at 450 °C in rev-vdW-DF2. RhO2 leaves as fast as its vapour pressure in the model allows at 350 to 400 °C in RPBE. That rate is an upper bound, and the pressure can be several powers of ten off, so any etching, onset or end of growth there is unsure.", "r²SCAN+rVV10": 200.0, "optB88-vdW": 225.0}, {"member": "Rh(EtCp)(CO)2", "note": "With shared crowding, 0 K. The model keeps such atoms on top, for another dose to remove, so a real film may be less pure, or that solid. The precursor's carbon has no sink in the model's main runs, so any that stays shuts the face, and limits the growth by assumption. A lack of deposition by the precursor alone, or a window's upper end, is therefore no sign that it's stable. In the other limit, if its carbon can also become graphite with no barrier, which may be too easy, the precursor alone first goes on depositing at 325 °C in rev-vdW-DF2. RhO2 leaves as fast as its vapour pressure in the model allows at 350 to 400 °C in RPBE. That rate is an upper bound, and the pressure can be several powers of ten off, so any etching, onset or end of growth there is unsure. Growth counts as self-limited at 400 to 450 °C in optB88-vdW, though it's unlimited at a lower temperature. Only thresholds tell the two apart, so it may still rise in step with the dose.", "r²SCAN+rVV10": 200.0, "RPBE": 0.0}, {"member": "Rh(EtCp)(chd)", "note": "With shared crowding, 50 K. The model keeps such atoms on top, for another dose to remove, so a real film may be less pure, or that solid. Its outcome depends on steps whose tops weren't found. The precursor's carbon has no sink in the model's main runs, so any that stays shuts the face, and limits the growth by assumption. A lack of deposition by the precursor alone, or a window's upper end, is therefore no sign that it's stable. In the other limit, if its carbon can also become graphite with no barrier, which may be too easy, the precursor alone first goes on depositing at 325 °C in rev-vdW-DF2. RhO2 leaves as fast as its vapour pressure in the model allows at 350 to 400 °C in RPBE. That rate is an upper bound, and the pressure can be several powers of ten off, so any etching, onset or end of growth there is unsure. Up to 400 °C the film is etched as RhO2 in only some functionals (375 to 400 °C in RPBE), so that may be their error. At 375 °C that gas's vapour pressure is about 1e-17 Pa in rev-vdW-DF2, 1e-23 Pa in r²SCAN+rVV10, 1e-18 Pa in optB88-vdW and 1e-5 Pa in RPBE.", "r²SCAN+rVV10": 200.0, "optB88-vdW": 225.0, "RPBE": 0.0}, {"member": "Rh(EtCp)(cod)", "note": "With shared crowding, 75 K. The model keeps such atoms on top, for another dose to remove, so a real film may be less pure, or that solid. Its outcome depends on steps whose tops weren't found. The precursor's carbon has no sink in the model's main runs, so any that stays shuts the face, and limits the growth by assumption. A lack of deposition by the precursor alone, or a window's upper end, is therefore no sign that it's stable. In the other limit, if its carbon can also become graphite with no barrier, which may be too easy, the precursor alone first goes on depositing at 325 °C in rev-vdW-DF2. RhO2 leaves as fast as its vapour pressure in the model allows at 350 to 400 °C in RPBE. That rate is an upper bound, and the pressure can be several powers of ten off, so any etching, onset or end of growth there is unsure. Up to 400 °C the film is etched as RhO2 in only some functionals (375 to 400 °C in RPBE), so that may be their error. At 375 °C that gas's vapour pressure is about 1e-17 Pa in rev-vdW-DF2, 1e-23 Pa in r²SCAN+rVV10, 1e-18 Pa in optB88-vdW and 1e-5 Pa in RPBE.", "r²SCAN+rVV10": 200.0, "optB88-vdW": 200.0, "RPBE": 0.0}, {"member": "Rh(Me-amd)(CO)2", "note": "With shared crowding, 0 K. The precursor's own deposition leaves 0 K of rev-vdW-DF2's window if its carbon can also become graphite with no barrier. The model keeps such atoms on top, for another dose to remove, so a real film may be less pure, or that solid. The precursor's carbon has no sink in the model's main runs, so any that stays shuts the face, and limits the growth by assumption. A lack of deposition by the precursor alone, or a window's upper end, is therefore no sign that it's stable. RhO2 leaves as fast as its vapour pressure in the model allows at 350 to 400 °C in RPBE. That rate is an upper bound, and the pressure can be several powers of ten off, so any etching, onset or end of growth there is unsure. Only thresholds tell the two apart, so it may still rise in step with the dose. Such swings need the model's uniform layer, and may not be real.", "r²SCAN+rVV10": 0.0, "optB88-vdW": 0.0, "RPBE": 0.0}, {"member": "Rh(MeCp)(chd)", "note": "With shared crowding, 75 K. The model keeps such atoms on top, for another dose to remove, so a real film may be less pure, or that solid. Its outcome depends on steps whose tops weren't found. The precursor's carbon has no sink in the model's main runs, so any that stays shuts the face, and limits the growth by assumption. A lack of deposition by the precursor alone, or a window's upper end, is therefore no sign that it's stable. In the other limit, if its carbon can also become graphite with no barrier, which may be too easy, the precursor alone first goes on depositing at 375 °C in rev-vdW-DF2. RhO2 leaves as fast as its vapour pressure in the model allows at 350 to 400 °C in RPBE. That rate is an upper bound, and the pressure can be several powers of ten off, so any etching, onset or end of growth there is unsure. Up to 400 °C the film is etched as RhO2 in only some functionals (375 to 400 °C in RPBE), so that may be their error. At 375 °C that gas's vapour pressure is about 1e-17 Pa in rev-vdW-DF2, 1e-23 Pa in r²SCAN+rVV10, 1e-18 Pa in optB88-vdW and 1e-5 Pa in RPBE.", "r²SCAN+rVV10": 200.0, "optB88-vdW": 225.0, "RPBE": 0.0}, {"member": "Rh(acac)(CO)2", "note": "With shared crowding, 0 K. The precursor's own deposition leaves 25 K of rev-vdW-DF2's window if its carbon can also become graphite with no barrier. At 200 °C rev-vdW-DF2 favours solid C after Rh(acac)(CO)2, by 1.11 eV an atom; and RhO2 after O2, by 0.37 eV an atom; and RhO2 after NH3, by 0.37 eV an atom. The model keeps such atoms on top, for another dose to remove, so a real film may be less pure, or that solid. Its outcome depends on steps whose tops weren't found. The precursor's carbon has no sink in the model's main runs, so any that stays shuts the face, and limits the growth by assumption. A lack of deposition by the precursor alone, or a window's upper end, is therefore no sign that it's stable. RhO2 leaves as fast as its vapour pressure in the model allows at 350 to 400 °C in RPBE. That rate is an upper bound, and the pressure can be several powers of ten off, so any etching, onset or end of growth there is unsure.", "RPBE": 200.0}, {"member": "Rh(acac)(cod)", "note": "With shared crowding, 75 K. The precursor's own deposition leaves 200 K of rev-vdW-DF2's window if its carbon can also become graphite with no barrier. The model keeps such atoms on top, for another dose to remove, so a real film may be less pure, or that solid. The precursor's carbon has no sink in the model's main runs, so any that stays shuts the face, and limits the growth by assumption. A lack of deposition by the precursor alone, or a window's upper end, is therefore no sign that it's stable. In the other limit, if its carbon can also become graphite with no barrier, which may be too easy, the precursor alone first goes on depositing at 375 °C in rev-vdW-DF2. RhO2 leaves as fast as its vapour pressure in the model allows at 350 to 400 °C in RPBE. That rate is an upper bound, and the pressure can be several powers of ten off, so any etching, onset or end of growth there is unsure. Up to 400 °C the film is etched as RhO2 in only some functionals (375 to 400 °C in RPBE), so that may be their error. At 375 °C that gas's vapour pressure is about 1e-17 Pa in rev-vdW-DF2, 1e-23 Pa in r²SCAN+rVV10, 1e-18 Pa in optB88-vdW and 1e-5 Pa in RPBE.", "r²SCAN+rVV10": 200.0, "optB88-vdW": 225.0, "RPBE": 0.0}, {"member": "Rh(acac)3", "note": "With shared crowding, 25 K. The precursor's own deposition leaves 50 K of rev-vdW-DF2's window if its carbon can also become graphite with no barrier. The model keeps such atoms on top, for another dose to remove, so a real film may be less pure, or that solid. The precursor's carbon has no sink in the model's main runs, so any that stays shuts the face, and limits the growth by assumption. A lack of deposition by the precursor alone, or a window's upper end, is therefore no sign that it's stable. RhO2 leaves as fast as its vapour pressure in the model allows at 350 to 400 °C in RPBE. That rate is an upper bound, and the pressure can be several powers of ten off, so any etching, onset or end of growth there is unsure. Up to 400 °C the film is etched as RhO2 in only some functionals (375 to 400 °C in RPBE), so that may be their error. At 375 °C that gas's vapour pressure is about 1e-17 Pa in rev-vdW-DF2, 1e-23 Pa in r²SCAN+rVV10, 1e-18 Pa in optB88-vdW and 1e-5 Pa in RPBE.", "r²SCAN+rVV10": 225.0, "optB88-vdW": 250.0, "RPBE": 0.0}, {"member": "Rh(cod)Cp", "note": "With shared crowding, 50 K. The model keeps such atoms on top, for another dose to remove, so a real film may be less pure, or that solid. The precursor's carbon has no sink in the model's main runs, so any that stays shuts the face, and limits the growth by assumption. A lack of deposition by the precursor alone, or a window's upper end, is therefore no sign that it's stable. In the other limit, if its carbon can also become graphite with no barrier, which may be too easy, the precursor alone first goes on depositing at 375 °C in rev-vdW-DF2. RhO2 leaves as fast as its vapour pressure in the model allows at 350 to 400 °C in RPBE. That rate is an upper bound, and the pressure can be several powers of ten off, so any etching, onset or end of growth there is unsure. Up to 400 °C the film is etched as RhO2 in only some functionals (375 to 400 °C in RPBE), so that may be their error. At 375 °C that gas's vapour pressure is about 1e-17 Pa in rev-vdW-DF2, 1e-23 Pa in r²SCAN+rVV10, 1e-18 Pa in optB88-vdW and 1e-5 Pa in RPBE.", "r²SCAN+rVV10": 200.0, "optB88-vdW": 200.0, "RPBE": 0.0}, {"member": "Rh(hfac)(CO)2", "note": "With shared crowding, 25 K. At 375 °C rev-vdW-DF2 favours solid C after Rh(hfac)(CO)2, by 0.13 eV an atom; and RhO2 after O2, by 0.37 eV an atom; and RhO2 after NH3, by 0.16 eV an atom. The model keeps such atoms on top, for another dose to remove, so a real film may be less pure, or that solid. The precursor's carbon has no sink in the model's main runs, so any that stays shuts the face, and limits the growth by assumption. A lack of deposition by the precursor alone, or a window's upper end, is therefore no sign that it's stable. In the other limit, if its carbon can also become graphite with no barrier, which may be too easy, the precursor alone still stops up to 650 °C in rev-vdW-DF2. Other residues, or fragments that don't reach bare C, can still shut the face, so that is no sign of stability either. RhO2 leaves as fast as its vapour pressure in the model allows at 350 to 400 °C in RPBE. That rate is an upper bound, and the pressure can be several powers of ten off, so any etching, onset or end of growth there is unsure. Up to 400 °C the film is etched as RhO2 in only some functionals (375 to 400 °C in RPBE), so that may be their error. At 375 °C that gas's vapour pressure is about 1e-17 Pa in rev-vdW-DF2, 1e-23 Pa in r²SCAN+rVV10, 1e-18 Pa in optB88-vdW and 1e-5 Pa in RPBE.", "r²SCAN+rVV10": 100.0, "RPBE": 0.0}, {"member": "RhCl3", "note": "RhO2 leaves as fast as its vapour pressure in the model allows at 350 to 400 °C in RPBE. That rate is an upper bound, and the pressure can be several powers of ten off, so any etching, onset or end of growth there is unsure. In rev-vdW-DF2, if it is as volatile as RhI3, RhCl3's dose is over 10,000 times its vapour pressure at 50 to 575 °C, so it would probably just condense there. The model doesn't let it, so any growth there may be false.", "r²SCAN+rVV10": 0.0, "optB88-vdW": 0.0, "RPBE": 0.0}, {"member": "RhCp(CO)2", "note": "With shared crowding, 50 K. The model keeps such atoms on top, for another dose to remove, so a real film may be less pure, or that solid. The precursor's carbon has no sink in the model's main runs, so any that stays shuts the face, and limits the growth by assumption. A lack of deposition by the precursor alone, or a window's upper end, is therefore no sign that it's stable. In the other limit, if its carbon can also become graphite with no barrier, which may be too easy, the precursor alone first goes on depositing at 400 °C in rev-vdW-DF2. RhO2 leaves as fast as its vapour pressure in the model allows at 350 to 400 °C in RPBE. That rate is an upper bound, and the pressure can be several powers of ten off, so any etching, onset or end of growth there is unsure.", "r²SCAN+rVV10": 200.0, "optB88-vdW": 300.0, "RPBE": 200.0}, {"member": "RhH(CO)4", "note": "With shared crowding, 25 K. At 75 °C rev-vdW-DF2 favours solid RhO2 after O2, by 0.36 eV an atom; and RhO2 after NH3, by 0.33 eV an atom. The model keeps such atoms on top, for another dose to remove, so a real film may be less pure, or that solid. The precursor's carbon has no sink in the model's main runs, so any that stays shuts the face, and limits the growth by assumption. A lack of deposition by the precursor alone, or a window's upper end, is therefore no sign that it's stable. In the other limit, if its carbon can also become graphite with no barrier, which may be too easy, the precursor alone first goes on depositing at 75 °C in rev-vdW-DF2. RhO2 leaves as fast as its vapour pressure in the model allows at 350 to 400 °C in RPBE. That rate is an upper bound, and the pressure can be several powers of ten off, so any etching, onset or end of growth there is unsure.", "RPBE": 0.0}, {"member": "RhH(PF3)4", "note": "RhO2 leaves as fast as its vapour pressure in the model allows at 350 to 400 °C in RPBE. That rate is an upper bound, and the pressure can be several powers of ten off, so any etching, onset or end of growth there is unsure. Only thresholds tell the two apart, so it may still rise in step with the dose. Up to 400 °C the film is etched as RhO2 in only some functionals (375 to 400 °C in RPBE), so that may be their error. At 375 °C that gas's vapour pressure is about 1e-17 Pa in rev-vdW-DF2, 1e-23 Pa in r²SCAN+rVV10, 1e-18 Pa in optB88-vdW and 1e-5 Pa in RPBE.", "r²SCAN+rVV10": 0.0, "optB88-vdW": 0.0, "RPBE": 0.0}, {"member": "[RhCl(CO)2]2", "note": "With shared crowding, 50 K. The model keeps such atoms on top, for another dose to remove, so a real film may be less pure, or that solid. The precursor's carbon has no sink in the model's main runs, so any that stays shuts the face, and limits the growth by assumption. A lack of deposition by the precursor alone, or a window's upper end, is therefore no sign that it's stable. RhCl3 (which is assumed to be as volatile as RhI3) or RhO2 leaves as fast as its vapour pressure in the model allows at 475 to 650 °C in rev-vdW-DF2; 550 to 650 °C in r²SCAN+rVV10; 525 to 650 °C in optB88-vdW; 350 to 400 °C in RPBE. That rate is an upper bound, and the pressure can be several powers of ten off, so any etching, onset or end of growth there is unsure. Such swings need the model's uniform layer, and may not be real.", "optB88-vdW": 100.0, "RPBE": 0.0}, {"member": "[RhCl(PF3)2]2", "note": "With shared crowding, 25 K. At 350 °C rev-vdW-DF2 favours solid RhO2 after O2, by 0.39 eV an atom. The model keeps such atoms on top, for another dose to remove, so a real film may be less pure, or that solid. RhCl3 (which is assumed to be as volatile as RhI3) or RhO2 leaves as fast as its vapour pressure in the model allows at 550 to 625 °C in r²SCAN+rVV10; 525 °C in optB88-vdW; 350 to 400 °C in RPBE. That rate is an upper bound, and the pressure can be several powers of ten off, so any etching, onset or end of growth there is unsure.", "RPBE": 0.0}]}]}